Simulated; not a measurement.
{"series": "Thermal ALD on Ir(211) with HCOOH", "what_changes": "the metal's precursor", "about": "These values are gathered from the members' own records, and the series may have further members that aren't given here. A pair of members is compared in the methods that have both. The methods disagree on it if two put it in opposite orders, each by more than any stated margin, and it's otherwise too close to tell if one is within that margin. Signs are counted likewise. A percentage is null where the mean size is within the margin. Agreement between methods doesn't show that they're right.", "quantities": [{"quantity": "the lowest temperature at which the film grows, limited or not, in K", "methods_and_checks": ["Our own mean-field simulations of thermal ALD on one face of the film, every 25 °C from 50 to 650 °C, with rate constants from plane-wave DFT: rev-vdW-DF2's structures and vibrations, and each functional's single points. Doses are 10 Pa of the precursor for 2 s and 100 Pa of each co-reactant for 10 s. optB88-vdW is close kin to rev-vdW-DF2, and RPBE has no dispersion, which can give a molecule a false barrier to landing. The model has only the film's own surface and buries free carbon only where a quantity says so, so it can miss the decomposition that ends a real window. It assumes that by-products never return, so that an uphill cycle can run, that a dose of Si or B limits itself, and that just one layer of a compound film can react in a cycle, and mixes freely. It also assumes that H and a co-reactant's own species don't crowd the precursor's, though in DFT's layers they do. Many windows rest on that, so a note gives rev-vdW-DF2's value with shared crowding where it differs. Each cycle has its own list of steps, whose choice can change a carbon-bearing precursor's growth hundreds of times, and decide whether there is any. A full layer can jam, since a step's products need their whole size in it, which can give a false lack of growth. Growth can be very sensitive to those sizes: making one residue 7% smaller cut one cycle's a hundredfold, and giving fragments that differ only in H their own sizes, in place of one, moved some onsets by over 200 K, in several functionals alike. Growth counts as the film's where it's near its composition, the precursor doesn't go on depositing with its residues, and no one foreign solid stays favoured, with over one atom a nm² of its foreign elements on the face, through all the doses (in unlimited growth, the precursor's) of the last cycle, or of most of the last ones where they swing. One usually is after some dose, so a real film may be impure. Growth doesn't count as self-limited where a longer dose of the precursor, or of a co-reactant with Al or Zn, was found to raise the deposit steeply, to several layers. All four functionals put every checked deposition from a halide, a carbonyl or RuO4 too far uphill, by about half of its enthalpy's mean size, so a lack of growth, or etching, may be false even where they agree. This model missed our pass mark against published processes (70% of each outcome right, and temperatures within 50 K, better than guessing their median and 75% in order). So did an earlier version, whose cases guided its changes. It ran at its own doses, on flat faces, and is fitted to no case, but wasn't built blind to any. Growth counted, self-limited or not, at any temperature that the paper tried, unless one foreign solid stayed favoured. The figures are rev-vdW-DF2's. Its new cases are too few for a pass. Of 6 processes that grew the metal, it grew it in 3, but all of those are just old cases with one more dose. In 6 that grew an oxide or a nitride, it grew no metal, but nothing else either. For 7 precursors, its temperatures of decomposition were a mean 219 K from the published ones (42% of the absolute temperature; +162 K with its sign), or 120 K (23%; +40 K) if their carbon can become graphite, against 85 K for guessing their median. Many of the published ones are only upper bounds, and one is disputed. On the old cases, which are no test of the changes, it grew the metal in 19 of the 24 that did (RPBE in 4, and rev-vdW-DF2 in 2 if every adsorbate crowds every other), and wrongly in 3 of the 11 that didn't. It was off by 78 K (16%; +58 K) in 18 lowest reported temperatures of growth, against 47 K for guessing, and by 267 K (50%; +255 K) in 8 of decomposition, or 126 K (24%; +37 K) with graphite, against 86 K. Temperatures outside 50 to 650 °C count as those ends, and without graphite 9 of the 15 precursors didn't decompose below 650 °C. Most of the processes that grew the metal burn the ligands of Ru, Rh or Ir, and none confirms the model's growth from a chloride, or of a silicide or an aluminide. The model also missed our pass mark on published processes for Co, Cu, Ni, Pt, W and four nitrides, with no silicide or aluminide among them. They were listed beforehand, but the model was then changed after runs on closely related cycles, and a few weren't calculated. In rev-vdW-DF2 it grew the metal in 13 of 15 that did (7 if every adsorbate crowds every other, and 4 in RPBE), though two of those were only a Cu precursor's own decomposition. The count stayed at 13 until more of nitrogen's steps were added, which made it 14, but that came after these results had been seen, so the gain is no test. It grew the metal in just 2 of 12 more that had been set aside as poorer tests. It grew a conducting nitride in 2 of 10 that did, and only from 450 °C. Of 28 that gave an oxide, another nitride or nothing, it wrongly grew the conductor in 11 (4 with that crowding), and nothing in 14. With O₂ or O₃ as the only co-reactant, all 12 processes of Co, Cu, Ni and W really gave oxides, but it gave the metal in 7. It was off by a mean 122 K (23% of the absolute temperature; +89 K with its sign) in 11 lowest reported temperatures of growth, most of all on the nitrides, against 79 K for guessing their median. In 11 temperatures of decomposition, many only bounds and none on Cu or Ni, it was off by 264 K (51%; +264 K), or 135 K (26%; +84 K) with graphite, against 66 K. Those figures count as 650 °C the 2 that didn't grow below that, and the 7 that didn't decompose (1 with graphite)."], "members": [{"member": "Ir(C2H4)2(acac)", "note": "How much of it would form wasn't calculated. At 375 °C rev-vdW-DF2 favours solid C after Ir(C2H4)2(acac), by 1.07 eV an atom. The model keeps such atoms on top, for another dose to remove, so a real film may be less pure, or that solid. In the model all sites are alike, and each fragment and top has the best place that was found, so on this face every site can act as the step's edge, and the terraces have no paths of their own. The precursor's carbon has no sink in the model's main runs, so any that stays shuts the face, and limits the growth by assumption. A lack of deposition by the precursor alone, or a window's upper end, is therefore no sign that it's stable. In the other limit, if its carbon can also become graphite with no barrier, which may be too easy, the precursor alone first goes on depositing at 200 °C in rev-vdW-DF2. Only bare C atoms and chains become graphite, so any other fragments can jam the face, and delay that by over 100 K.", "rev-vdW-DF2": 598.0, "r²SCAN+rVV10": 623.0, "optB88-vdW": 598.0, "RPBE": 598.0}, {"member": "Ir(C2H4)2Cp", "note": "None up to 923 K in RPBE. With shared crowding, 823 K. The cycles already deposit from 348 K in rev-vdW-DF2 (solid C), 648 K in r²SCAN+rVV10 (solid C), 323 K in optB88-vdW (solid C) and 773 K in RPBE (solid C), and only the favouring of that solid keeps this from counting. How much of it would form wasn't calculated. In the model all sites are alike, and each fragment and top has the best place that was found, so on this face every site can act as the step's edge, and the terraces have no paths of their own. As the precursor lands, a ligand already lets go of much of its hold on the metal, so its binding includes that, and its first barriers aren't those of the whole molecule. Whether a search finds such a form is partly chance, and can make similar precursors' binding differ by over 2 eV. The precursor's carbon has no sink in the model's main runs, so any that stays shuts the face, and limits the growth by assumption. A lack of deposition by the precursor alone, or a window's upper end, is therefore no sign that it's stable. In the other limit, if its carbon can also become graphite with no barrier, which may be too easy, the precursor alone first goes on depositing at 400 °C in rev-vdW-DF2. Only bare C atoms and chains become graphite, so any other fragments can jam the face, and delay that by over 100 K. "}, {"member": "Ir(CH2CHCH2)(CO)3", "note": "None up to 923 K in rev-vdW-DF2, r²SCAN+rVV10, optB88-vdW and RPBE. How much of it would form wasn't calculated. In the model all sites are alike, and each fragment and top has the best place that was found, so on this face every site can act as the step's edge, and the terraces have no paths of their own. As the precursor lands, a ligand already lets go of much of its hold on the metal, so its binding includes that, and its first barriers aren't those of the whole molecule. Whether a search finds such a form is partly chance, and can make similar precursors' binding differ by over 2 eV. The precursor's carbon has no sink in the model's main runs, so any that stays shuts the face, and limits the growth by assumption. A lack of deposition by the precursor alone, or a window's upper end, is therefore no sign that it's stable. In the other limit, if its carbon can also become graphite with no barrier, which may be too easy, the precursor alone first goes on depositing at 50 °C in rev-vdW-DF2. Only bare C atoms and chains become graphite, so any other fragments can jam the face, and delay that by over 100 K. Growth counts as self-limited at 250 to 275 °C in rev-vdW-DF2; 125 and 250 to 275 °C in r²SCAN+rVV10; 250 to 275 °C in optB88-vdW; 625 to 650 °C in RPBE, though it's unlimited at a lower temperature. Only thresholds tell the two apart, so it may still rise in step with the dose. "}, {"member": "Ir(CH2CHCH2)3", "note": "None up to 923 K in rev-vdW-DF2, r²SCAN+rVV10, optB88-vdW and RPBE. The cycles already deposit from 323 K in rev-vdW-DF2 (solid C), 323 K in r²SCAN+rVV10 (solid C), 323 K in optB88-vdW (solid C) and 523 K in RPBE (solid C), and only the favouring of that solid keeps this from counting. How much of it would form wasn't calculated. In the model all sites are alike, and each fragment and top has the best place that was found, so on this face every site can act as the step's edge, and the terraces have no paths of their own. As the precursor lands, a ligand already lets go of much of its hold on the metal, so its binding includes that, and its first barriers aren't those of the whole molecule. Whether a search finds such a form is partly chance, and can make similar precursors' binding differ by over 2 eV. The precursor's carbon has no sink in the model's main runs, so any that stays shuts the face, and limits the growth by assumption. A lack of deposition by the precursor alone, or a window's upper end, is therefore no sign that it's stable. In the other limit, if its carbon can also become graphite with no barrier, which may be too easy, the precursor alone first goes on depositing at 50 °C in rev-vdW-DF2. Only bare C atoms and chains become graphite, so any other fragments can jam the face, and delay that by over 100 K. Growth counts as self-limited at 275 °C in r²SCAN+rVV10; 100 and 275 °C in optB88-vdW, though it's unlimited at a lower temperature. Only thresholds tell the two apart, so it may still rise in step with the dose. "}, {"member": "Ir(CH2CHCHCH2)Cp", "note": "None up to 923 K in RPBE. With shared crowding, none. The cycles already deposit from 448 K in rev-vdW-DF2 (solid C), 673 K in r²SCAN+rVV10 (solid C), 423 K in optB88-vdW (solid C) and 773 K in RPBE (solid C), and only the favouring of that solid keeps this from counting. How much of it would form wasn't calculated. In the model all sites are alike, and each fragment and top has the best place that was found, so on this face every site can act as the step's edge, and the terraces have no paths of their own. As the precursor lands, a ligand already lets go of much of its hold on the metal, so its binding includes that, and its first barriers aren't those of the whole molecule. Whether a search finds such a form is partly chance, and can make similar precursors' binding differ by over 2 eV. The precursor's carbon has no sink in the model's main runs, so any that stays shuts the face, and limits the growth by assumption. A lack of deposition by the precursor alone, or a window's upper end, is therefore no sign that it's stable. In the other limit, if its carbon can also become graphite with no barrier, which may be too easy, the precursor alone first goes on depositing at 375 °C in rev-vdW-DF2. Only bare C atoms and chains become graphite, so any other fragments can jam the face, and delay that by over 100 K. At 375 to 400 and 450 °C in rev-vdW-DF2; 475 °C in r²SCAN+rVV10; 400 and 475 °C in optB88-vdW the cycles don't settle, but swing, and their mean is given. Such swings need the model's uniform layer, and may not be real.", "r²SCAN+rVV10": 748.0, "optB88-vdW": 748.0}, {"member": "Ir(EtCp)(chd)", "note": "None up to 923 K in optB88-vdW. With shared crowding, none. How much of it would form wasn't calculated. At 550 to 600 °C in rev-vdW-DF2 the deposit rises in step with the precursor's dose, though the precursor alone deposits almost nothing. That run has only the shared steps, and may crowd the precursor's own O, N or Si differently, so either result may be false. In the model all sites are alike, and each fragment and top has the best place that was found, so on this face every site can act as the step's edge, and the terraces have no paths of their own. As the precursor lands, a ligand already lets go of much of its hold on the metal, so its binding includes that, and its first barriers aren't those of the whole molecule. Whether a search finds such a form is partly chance, and can make similar precursors' binding differ by over 2 eV. The precursor's carbon has no sink in the model's main runs, so any that stays shuts the face, and limits the growth by assumption. A lack of deposition by the precursor alone, or a window's upper end, is therefore no sign that it's stable. In the other limit, if its carbon can also become graphite with no barrier, which may be too easy, the precursor alone first goes on depositing at 50 °C in rev-vdW-DF2. Only bare C atoms and chains become graphite, so any other fragments can jam the face, and delay that by over 100 K. Growth counts as self-limited at 75, 350 to 375 and 450 to 525 °C in rev-vdW-DF2; 150 to 200 °C in optB88-vdW; 325 to 350, 450 and 500 to 650 °C in RPBE, though it's unlimited at a lower temperature. Only thresholds tell the two apart, so it may still rise in step with the dose. ", "r²SCAN+rVV10": 748.0, "RPBE": 398.0}, {"member": "Ir(EtCp)(cod)", "note": "With shared crowding, 673 K. The cycles already deposit from 623 K in rev-vdW-DF2 (solid C), 648 K in r²SCAN+rVV10 (solid C) and 648 K in optB88-vdW (solid C), and only the favouring of that solid keeps this from counting. How much of it would form wasn't calculated. In the model all sites are alike, and each fragment and top has the best place that was found, so on this face every site can act as the step's edge, and the terraces have no paths of their own. As the precursor lands, a ligand already lets go of much of its hold on the metal, so its binding includes that, and its first barriers aren't those of the whole molecule. Whether a search finds such a form is partly chance, and can make similar precursors' binding differ by over 2 eV. The precursor's carbon has no sink in the model's main runs, so any that stays shuts the face, and limits the growth by assumption. A lack of deposition by the precursor alone, or a window's upper end, is therefore no sign that it's stable. In the other limit, if its carbon can also become graphite with no barrier, which may be too easy, the precursor alone first goes on depositing at 375 °C in rev-vdW-DF2. Only bare C atoms and chains become graphite, so any other fragments can jam the face, and delay that by over 100 K. At 350 °C in optB88-vdW the cycles don't settle, but swing, and their mean is given. Such swings need the model's uniform layer, and may not be real.", "r²SCAN+rVV10": 748.0, "RPBE": 648.0}, {"member": "Ir(MeCp)(chd)", "note": "With shared crowding, none. How much of it would form wasn't calculated. At 300 °C in rev-vdW-DF2 the deposit rises in step with the precursor's dose, though the precursor alone deposits almost nothing. That run has only the shared steps, and may crowd the precursor's own O, N or Si differently, so either result may be false. In the model all sites are alike, and each fragment and top has the best place that was found, so on this face every site can act as the step's edge, and the terraces have no paths of their own. As the precursor lands, a ligand already lets go of much of its hold on the metal, so its binding includes that, and its first barriers aren't those of the whole molecule. Whether a search finds such a form is partly chance, and can make similar precursors' binding differ by over 2 eV. The precursor's carbon has no sink in the model's main runs, so any that stays shuts the face, and limits the growth by assumption. A lack of deposition by the precursor alone, or a window's upper end, is therefore no sign that it's stable. In the other limit, if its carbon can also become graphite with no barrier, which may be too easy, the precursor alone first goes on depositing at 75 °C in rev-vdW-DF2. Only bare C atoms and chains become graphite, so any other fragments can jam the face, and delay that by over 100 K. Growth counts as self-limited at 200 to 250, 325 to 375 and 425 to 650 °C in rev-vdW-DF2; 575 to 650 °C in optB88-vdW, though it's unlimited at a lower temperature. Only thresholds tell the two apart, so it may still rise in step with the dose. Growth counts as self-limited at 500 to 575 °C in r²SCAN+rVV10, but may not be saturated, since at up to 100 K less the deposit rises steeply with a longer dose. At 300 to 400 and 475 °C in RPBE the cycles don't settle, but swing, and their mean is given. Such swings need the model's uniform layer, and may not be real.", "RPBE": 748.0}, {"member": "Ir(MeCp)(cod)", "note": "How much of it would form wasn't calculated. In the model all sites are alike, and each fragment and top has the best place that was found, so on this face every site can act as the step's edge, and the terraces have no paths of their own. As the precursor lands, a ligand already lets go of much of its hold on the metal, so its binding includes that, and its first barriers aren't those of the whole molecule. Whether a search finds such a form is partly chance, and can make similar precursors' binding differ by over 2 eV. The precursor's carbon has no sink in the model's main runs, so any that stays shuts the face, and limits the growth by assumption. A lack of deposition by the precursor alone, or a window's upper end, is therefore no sign that it's stable. In the other limit, if its carbon can also become graphite with no barrier, which may be too easy, the precursor alone first goes on depositing at 375 °C in rev-vdW-DF2. Only bare C atoms and chains become graphite, so any other fragments can jam the face, and delay that by over 100 K. At 400 °C in rev-vdW-DF2; 475 °C in r²SCAN+rVV10; 475 °C in optB88-vdW the cycles don't settle, but swing, and their mean is given. Such swings need the model's uniform layer, and may not be real.", "r²SCAN+rVV10": 748.0, "optB88-vdW": 748.0, "RPBE": 623.0}, {"member": "Ir(acac)(CO)2", "note": "None up to 923 K in optB88-vdW and RPBE. With shared crowding, 673 K. How much of it would form wasn't calculated. At 375 °C rev-vdW-DF2 favours solid C after Ir(acac)(CO)2, by 1.12 eV an atom. The model keeps such atoms on top, for another dose to remove, so a real film may be less pure, or that solid. In the model all sites are alike, and each fragment and top has the best place that was found, so on this face every site can act as the step's edge, and the terraces have no paths of their own. As the precursor lands, a ligand already lets go of much of its hold on the metal, so its binding includes that, and its first barriers aren't those of the whole molecule. Whether a search finds such a form is partly chance, and can make similar precursors' binding differ by over 2 eV. The precursor's carbon has no sink in the model's main runs, so any that stays shuts the face, and limits the growth by assumption. A lack of deposition by the precursor alone, or a window's upper end, is therefore no sign that it's stable. In the other limit, if its carbon can also become graphite with no barrier, which may be too easy, the precursor alone first goes on depositing at 200 °C in rev-vdW-DF2. Only bare C atoms and chains become graphite, so any other fragments can jam the face, and delay that by over 100 K.", "rev-vdW-DF2": 598.0, "r²SCAN+rVV10": 623.0}, {"member": "Ir(acac)3", "note": "None up to 923 K in RPBE. With shared crowding, 573 K. The cycles already deposit from 523 K in rev-vdW-DF2 (solid C), 548 K in r²SCAN+rVV10 (solid C) and 523 K in optB88-vdW (solid C), and only the favouring of that solid keeps this from counting. How much of it would form wasn't calculated. At 375 °C rev-vdW-DF2 favours solid C after Ir(acac)3, by 0.63 eV an atom. The model keeps such atoms on top, for another dose to remove, so a real film may be less pure, or that solid. In the model all sites are alike, and each fragment and top has the best place that was found, so on this face every site can act as the step's edge, and the terraces have no paths of their own. The precursor's carbon has no sink in the model's main runs, so any that stays shuts the face, and limits the growth by assumption. A lack of deposition by the precursor alone, or a window's upper end, is therefore no sign that it's stable. In the other limit, if its carbon can also become graphite with no barrier, which may be too easy, the precursor alone first goes on depositing at 250 °C in rev-vdW-DF2. Only bare C atoms and chains become graphite, so any other fragments can jam the face, and delay that by over 100 K.", "rev-vdW-DF2": 598.0, "r²SCAN+rVV10": 623.0, "optB88-vdW": 598.0}, {"member": "Ir(cod)Cp", "note": "With shared crowding, 673 K. How much of it would form wasn't calculated. In the model all sites are alike, and each fragment and top has the best place that was found, so on this face every site can act as the step's edge, and the terraces have no paths of their own. As the precursor lands, a ligand already lets go of much of its hold on the metal, so its binding includes that, and its first barriers aren't those of the whole molecule. Whether a search finds such a form is partly chance, and can make similar precursors' binding differ by over 2 eV. The precursor's carbon has no sink in the model's main runs, so any that stays shuts the face, and limits the growth by assumption. A lack of deposition by the precursor alone, or a window's upper end, is therefore no sign that it's stable. In the other limit, if its carbon can also become graphite with no barrier, which may be too easy, the precursor alone first goes on depositing at 400 °C in rev-vdW-DF2. Only bare C atoms and chains become graphite, so any other fragments can jam the face, and delay that by over 100 K. At 375 to 400 °C in rev-vdW-DF2; 475 °C in r²SCAN+rVV10; 400 and 450 °C in optB88-vdW; 300 °C in RPBE the cycles don't settle, but swing, and their mean is given. Such swings need the model's uniform layer, and may not be real.", "r²SCAN+rVV10": 748.0, "RPBE": 623.0}, {"member": "Ir(hfac)(CO)2", "note": "With shared crowding, 623 K. How much of it would form wasn't calculated. At 400 °C rev-vdW-DF2 favours solid C after Ir(hfac)(CO)2, by 0.21 eV an atom. The model keeps such atoms on top, for another dose to remove, so a real film may be less pure, or that solid. In the model all sites are alike, and each fragment and top has the best place that was found, so on this face every site can act as the step's edge, and the terraces have no paths of their own. As the precursor lands, a ligand already lets go of much of its hold on the metal, so its binding includes that, and its first barriers aren't those of the whole molecule. Whether a search finds such a form is partly chance, and can make similar precursors' binding differ by over 2 eV. The precursor's carbon has no sink in the model's main runs, so any that stays shuts the face, and limits the growth by assumption. A lack of deposition by the precursor alone, or a window's upper end, is therefore no sign that it's stable. In the other limit, if its carbon can also become graphite with no barrier, which may be too easy, the precursor alone still stops up to 650 °C in rev-vdW-DF2. Other residues, or fragments that don't reach bare C, can still shut the face, so that is no sign of stability either. At 325 °C in rev-vdW-DF2; 325 °C in RPBE the cycles don't settle, but swing, and their mean is given. Such swings need the model's uniform layer, and may not be real.", "rev-vdW-DF2": 648.0, "r²SCAN+rVV10": 673.0, "optB88-vdW": 648.0, "RPBE": 623.0}, {"member": "IrCp(CO)2", "note": "None up to 923 K in RPBE. With shared crowding, 873 K. How much of it would form wasn't calculated. In the model all sites are alike, and each fragment and top has the best place that was found, so on this face every site can act as the step's edge, and the terraces have no paths of their own. As the precursor lands, a ligand already lets go of much of its hold on the metal, so its binding includes that, and its first barriers aren't those of the whole molecule. Whether a search finds such a form is partly chance, and can make similar precursors' binding differ by over 2 eV. The precursor's carbon has no sink in the model's main runs, so any that stays shuts the face, and limits the growth by assumption. A lack of deposition by the precursor alone, or a window's upper end, is therefore no sign that it's stable. In the other limit, if its carbon can also become graphite with no barrier, which may be too easy, the precursor alone first goes on depositing at 425 °C in rev-vdW-DF2. Only bare C atoms and chains become graphite, so any other fragments can jam the face, and delay that by over 100 K. Growth counts as self-limited at 600 to 650 °C in rev-vdW-DF2; 650 °C in r²SCAN+rVV10; 600 to 650 °C in optB88-vdW, but may not be saturated, since at up to 100 K less the deposit rises steeply with a longer dose. At 375 to 425 °C in rev-vdW-DF2; 375 to 400 °C in optB88-vdW the cycles don't settle, but swing, and their mean is given. Such swings need the model's uniform layer, and may not be real."}, {"member": "IrF6", "note": "None up to 923 K in RPBE. Perhaps lower in r²SCAN+rVV10 and optB88-vdW. With shared crowding, 323 K. In the model all sites are alike, and each fragment and top has the best place that was found, so on this face every site can act as the step's edge, and the terraces have no paths of their own. IrF4 leaves as fast as its vapour pressure in the model allows at 50 to 75 °C in r²SCAN+rVV10; 50 °C in optB88-vdW. That rate is an upper bound, and the pressure can be several powers of ten off, so any etching, onset or end of growth there is unsure. ", "rev-vdW-DF2": 398.0, "r²SCAN+rVV10": 323.0, "optB88-vdW": 323.0}]}, {"quantity": "the lowest temperature at which the precursor by itself goes on depositing its metal, or a carbide, nitride, oxide or phosphide of it, in K", "methods_and_checks": ["Our own mean-field simulations of thermal ALD on one face of the film, every 25 °C from 50 to 650 °C, with rate constants from plane-wave DFT: rev-vdW-DF2's structures and vibrations, and each functional's single points. Doses are 10 Pa of the precursor for 2 s and 100 Pa of each co-reactant for 10 s. optB88-vdW is close kin to rev-vdW-DF2, and RPBE has no dispersion, which can give a molecule a false barrier to landing. The model has only the film's own surface and buries free carbon only where a quantity says so, so it can miss the decomposition that ends a real window. It assumes that by-products never return, so that an uphill cycle can run, that a dose of Si or B limits itself, and that just one layer of a compound film can react in a cycle, and mixes freely. It also assumes that H and a co-reactant's own species don't crowd the precursor's, though in DFT's layers they do. Many windows rest on that, so a note gives rev-vdW-DF2's value with shared crowding where it differs. Each cycle has its own list of steps, whose choice can change a carbon-bearing precursor's growth hundreds of times, and decide whether there is any. A full layer can jam, since a step's products need their whole size in it, which can give a false lack of growth. Growth can be very sensitive to those sizes: making one residue 7% smaller cut one cycle's a hundredfold, and giving fragments that differ only in H their own sizes, in place of one, moved some onsets by over 200 K, in several functionals alike. Growth counts as the film's where it's near its composition, the precursor doesn't go on depositing with its residues, and no one foreign solid stays favoured, with over one atom a nm² of its foreign elements on the face, through all the doses (in unlimited growth, the precursor's) of the last cycle, or of most of the last ones where they swing. One usually is after some dose, so a real film may be impure. Growth doesn't count as self-limited where a longer dose of the precursor, or of a co-reactant with Al or Zn, was found to raise the deposit steeply, to several layers. All four functionals put every checked deposition from a halide, a carbonyl or RuO4 too far uphill, by about half of its enthalpy's mean size, so a lack of growth, or etching, may be false even where they agree. This model missed our pass mark against published processes (70% of each outcome right, and temperatures within 50 K, better than guessing their median and 75% in order). So did an earlier version, whose cases guided its changes. It ran at its own doses, on flat faces, and is fitted to no case, but wasn't built blind to any. Growth counted, self-limited or not, at any temperature that the paper tried, unless one foreign solid stayed favoured. The figures are rev-vdW-DF2's. Its new cases are too few for a pass. Of 6 processes that grew the metal, it grew it in 3, but all of those are just old cases with one more dose. In 6 that grew an oxide or a nitride, it grew no metal, but nothing else either. For 7 precursors, its temperatures of decomposition were a mean 219 K from the published ones (42% of the absolute temperature; +162 K with its sign), or 120 K (23%; +40 K) if their carbon can become graphite, against 85 K for guessing their median. Many of the published ones are only upper bounds, and one is disputed. On the old cases, which are no test of the changes, it grew the metal in 19 of the 24 that did (RPBE in 4, and rev-vdW-DF2 in 2 if every adsorbate crowds every other), and wrongly in 3 of the 11 that didn't. It was off by 78 K (16%; +58 K) in 18 lowest reported temperatures of growth, against 47 K for guessing, and by 267 K (50%; +255 K) in 8 of decomposition, or 126 K (24%; +37 K) with graphite, against 86 K. Temperatures outside 50 to 650 °C count as those ends, and without graphite 9 of the 15 precursors didn't decompose below 650 °C. Most of the processes that grew the metal burn the ligands of Ru, Rh or Ir, and none confirms the model's growth from a chloride, or of a silicide or an aluminide. The model also missed our pass mark on published processes for Co, Cu, Ni, Pt, W and four nitrides, with no silicide or aluminide among them. They were listed beforehand, but the model was then changed after runs on closely related cycles, and a few weren't calculated. In rev-vdW-DF2 it grew the metal in 13 of 15 that did (7 if every adsorbate crowds every other, and 4 in RPBE), though two of those were only a Cu precursor's own decomposition. The count stayed at 13 until more of nitrogen's steps were added, which made it 14, but that came after these results had been seen, so the gain is no test. It grew the metal in just 2 of 12 more that had been set aside as poorer tests. It grew a conducting nitride in 2 of 10 that did, and only from 450 °C. Of 28 that gave an oxide, another nitride or nothing, it wrongly grew the conductor in 11 (4 with that crowding), and nothing in 14. With O₂ or O₃ as the only co-reactant, all 12 processes of Co, Cu, Ni and W really gave oxides, but it gave the metal in 7. It was off by a mean 122 K (23% of the absolute temperature; +89 K with its sign) in 11 lowest reported temperatures of growth, most of all on the nitrides, against 79 K for guessing their median. In 11 temperatures of decomposition, many only bounds and none on Cu or Ni, it was off by 264 K (51%; +264 K), or 135 K (26%; +84 K) with graphite, against 66 K. Those figures count as 650 °C the 2 that didn't grow below that, and the 7 that didn't decompose (1 with graphite)."], "members": [{"member": "Ir(C2H4)2(acac)", "note": "No temperature can be given in rev-vdW-DF2, r²SCAN+rVV10, optB88-vdW and RPBE. In the model all sites are alike, and each fragment and top has the best place that was found, so on this face every site can act as the step's edge, and the terraces have no paths of their own. The precursor's carbon has no sink in the model's main runs, so any that stays shuts the face, and limits the growth by assumption. A lack of deposition by the precursor alone, or a window's upper end, is therefore no sign that it's stable. In the other limit, if its carbon can also become graphite with no barrier, which may be too easy, the precursor alone first goes on depositing at 200 °C in rev-vdW-DF2. Only bare C atoms and chains become graphite, so any other fragments can jam the face, and delay that by over 100 K."}, {"member": "Ir(C2H4)2Cp", "note": "No temperature can be given in rev-vdW-DF2, r²SCAN+rVV10, optB88-vdW and RPBE. In the model all sites are alike, and each fragment and top has the best place that was found, so on this face every site can act as the step's edge, and the terraces have no paths of their own. As the precursor lands, a ligand already lets go of much of its hold on the metal, so its binding includes that, and its first barriers aren't those of the whole molecule. Whether a search finds such a form is partly chance, and can make similar precursors' binding differ by over 2 eV. The precursor's carbon has no sink in the model's main runs, so any that stays shuts the face, and limits the growth by assumption. A lack of deposition by the precursor alone, or a window's upper end, is therefore no sign that it's stable. In the other limit, if its carbon can also become graphite with no barrier, which may be too easy, the precursor alone first goes on depositing at 400 °C in rev-vdW-DF2. Only bare C atoms and chains become graphite, so any other fragments can jam the face, and delay that by over 100 K."}, {"member": "Ir(CH2CHCH2)(CO)3", "note": "Perhaps lower in rev-vdW-DF2 and optB88-vdW. With shared crowding, 348 K. In the model all sites are alike, and each fragment and top has the best place that was found, so on this face every site can act as the step's edge, and the terraces have no paths of their own. As the precursor lands, a ligand already lets go of much of its hold on the metal, so its binding includes that, and its first barriers aren't those of the whole molecule. Whether a search finds such a form is partly chance, and can make similar precursors' binding differ by over 2 eV. The precursor's carbon has no sink in the model's main runs, so any that stays shuts the face, and limits the growth by assumption. A lack of deposition by the precursor alone, or a window's upper end, is therefore no sign that it's stable. In the other limit, if its carbon can also become graphite with no barrier, which may be too easy, the precursor alone first goes on depositing at 50 °C in rev-vdW-DF2. Only bare C atoms and chains become graphite, so any other fragments can jam the face, and delay that by over 100 K.", "rev-vdW-DF2": 323.0, "r²SCAN+rVV10": 348.0, "optB88-vdW": 323.0}, {"member": "Ir(CH2CHCH2)3", "note": "Perhaps lower in rev-vdW-DF2, r²SCAN+rVV10 and optB88-vdW. In the model all sites are alike, and each fragment and top has the best place that was found, so on this face every site can act as the step's edge, and the terraces have no paths of their own. As the precursor lands, a ligand already lets go of much of its hold on the metal, so its binding includes that, and its first barriers aren't those of the whole molecule. Whether a search finds such a form is partly chance, and can make similar precursors' binding differ by over 2 eV. The precursor's carbon has no sink in the model's main runs, so any that stays shuts the face, and limits the growth by assumption. A lack of deposition by the precursor alone, or a window's upper end, is therefore no sign that it's stable. In the other limit, if its carbon can also become graphite with no barrier, which may be too easy, the precursor alone first goes on depositing at 50 °C in rev-vdW-DF2. Only bare C atoms and chains become graphite, so any other fragments can jam the face, and delay that by over 100 K.", "rev-vdW-DF2": 323.0, "r²SCAN+rVV10": 323.0, "optB88-vdW": 323.0, "RPBE": 523.0}, {"member": "Ir(CH2CHCHCH2)Cp", "note": "No temperature can be given in r²SCAN+rVV10 and RPBE. With shared crowding, none. In the model all sites are alike, and each fragment and top has the best place that was found, so on this face every site can act as the step's edge, and the terraces have no paths of their own. As the precursor lands, a ligand already lets go of much of its hold on the metal, so its binding includes that, and its first barriers aren't those of the whole molecule. Whether a search finds such a form is partly chance, and can make similar precursors' binding differ by over 2 eV. The precursor's carbon has no sink in the model's main runs, so any that stays shuts the face, and limits the growth by assumption. A lack of deposition by the precursor alone, or a window's upper end, is therefore no sign that it's stable. In the other limit, if its carbon can also become graphite with no barrier, which may be too easy, the precursor alone first goes on depositing at 375 °C in rev-vdW-DF2. Only bare C atoms and chains become graphite, so any other fragments can jam the face, and delay that by over 100 K.", "rev-vdW-DF2": 898.0}, {"member": "Ir(EtCp)(chd)", "note": "No temperature can be given in r²SCAN+rVV10. Perhaps lower in rev-vdW-DF2 and optB88-vdW. At 550 to 600 °C in rev-vdW-DF2 the deposit rises in step with the precursor's dose, though the precursor alone deposits almost nothing. That run has only the shared steps, and may crowd the precursor's own O, N or Si differently, so either result may be false. In the model all sites are alike, and each fragment and top has the best place that was found, so on this face every site can act as the step's edge, and the terraces have no paths of their own. As the precursor lands, a ligand already lets go of much of its hold on the metal, so its binding includes that, and its first barriers aren't those of the whole molecule. Whether a search finds such a form is partly chance, and can make similar precursors' binding differ by over 2 eV. The precursor's carbon has no sink in the model's main runs, so any that stays shuts the face, and limits the growth by assumption. A lack of deposition by the precursor alone, or a window's upper end, is therefore no sign that it's stable. In the other limit, if its carbon can also become graphite with no barrier, which may be too easy, the precursor alone first goes on depositing at 50 °C in rev-vdW-DF2. Only bare C atoms and chains become graphite, so any other fragments can jam the face, and delay that by over 100 K.", "rev-vdW-DF2": 323.0, "optB88-vdW": 323.0, "RPBE": 398.0}, {"member": "Ir(EtCp)(cod)", "note": "No temperature can be given in rev-vdW-DF2, r²SCAN+rVV10, optB88-vdW and RPBE. In the model all sites are alike, and each fragment and top has the best place that was found, so on this face every site can act as the step's edge, and the terraces have no paths of their own. As the precursor lands, a ligand already lets go of much of its hold on the metal, so its binding includes that, and its first barriers aren't those of the whole molecule. Whether a search finds such a form is partly chance, and can make similar precursors' binding differ by over 2 eV. The precursor's carbon has no sink in the model's main runs, so any that stays shuts the face, and limits the growth by assumption. A lack of deposition by the precursor alone, or a window's upper end, is therefore no sign that it's stable. In the other limit, if its carbon can also become graphite with no barrier, which may be too easy, the precursor alone first goes on depositing at 375 °C in rev-vdW-DF2. Only bare C atoms and chains become graphite, so any other fragments can jam the face, and delay that by over 100 K."}, {"member": "Ir(MeCp)(chd)", "note": "No temperature can be given in RPBE. At 300 °C in rev-vdW-DF2 the deposit rises in step with the precursor's dose, though the precursor alone deposits almost nothing. That run has only the shared steps, and may crowd the precursor's own O, N or Si differently, so either result may be false. In the model all sites are alike, and each fragment and top has the best place that was found, so on this face every site can act as the step's edge, and the terraces have no paths of their own. As the precursor lands, a ligand already lets go of much of its hold on the metal, so its binding includes that, and its first barriers aren't those of the whole molecule. Whether a search finds such a form is partly chance, and can make similar precursors' binding differ by over 2 eV. The precursor's carbon has no sink in the model's main runs, so any that stays shuts the face, and limits the growth by assumption. A lack of deposition by the precursor alone, or a window's upper end, is therefore no sign that it's stable. In the other limit, if its carbon can also become graphite with no barrier, which may be too easy, the precursor alone first goes on depositing at 75 °C in rev-vdW-DF2. Only bare C atoms and chains become graphite, so any other fragments can jam the face, and delay that by over 100 K.", "rev-vdW-DF2": 348.0, "r²SCAN+rVV10": 373.0, "optB88-vdW": 348.0}, {"member": "Ir(MeCp)(cod)", "note": "No temperature can be given in rev-vdW-DF2, r²SCAN+rVV10, optB88-vdW and RPBE. In the model all sites are alike, and each fragment and top has the best place that was found, so on this face every site can act as the step's edge, and the terraces have no paths of their own. As the precursor lands, a ligand already lets go of much of its hold on the metal, so its binding includes that, and its first barriers aren't those of the whole molecule. Whether a search finds such a form is partly chance, and can make similar precursors' binding differ by over 2 eV. The precursor's carbon has no sink in the model's main runs, so any that stays shuts the face, and limits the growth by assumption. A lack of deposition by the precursor alone, or a window's upper end, is therefore no sign that it's stable. In the other limit, if its carbon can also become graphite with no barrier, which may be too easy, the precursor alone first goes on depositing at 375 °C in rev-vdW-DF2. Only bare C atoms and chains become graphite, so any other fragments can jam the face, and delay that by over 100 K."}, {"member": "Ir(acac)(CO)2", "note": "No temperature can be given in RPBE. With shared crowding, 648 K. In the model all sites are alike, and each fragment and top has the best place that was found, so on this face every site can act as the step's edge, and the terraces have no paths of their own. As the precursor lands, a ligand already lets go of much of its hold on the metal, so its binding includes that, and its first barriers aren't those of the whole molecule. Whether a search finds such a form is partly chance, and can make similar precursors' binding differ by over 2 eV. The precursor's carbon has no sink in the model's main runs, so any that stays shuts the face, and limits the growth by assumption. A lack of deposition by the precursor alone, or a window's upper end, is therefore no sign that it's stable. In the other limit, if its carbon can also become graphite with no barrier, which may be too easy, the precursor alone first goes on depositing at 200 °C in rev-vdW-DF2. Only bare C atoms and chains become graphite, so any other fragments can jam the face, and delay that by over 100 K.", "rev-vdW-DF2": 898.0, "r²SCAN+rVV10": 823.0, "optB88-vdW": 523.0}, {"member": "Ir(acac)3", "note": "No temperature can be given in rev-vdW-DF2, r²SCAN+rVV10, optB88-vdW and RPBE. In the model all sites are alike, and each fragment and top has the best place that was found, so on this face every site can act as the step's edge, and the terraces have no paths of their own. The precursor's carbon has no sink in the model's main runs, so any that stays shuts the face, and limits the growth by assumption. A lack of deposition by the precursor alone, or a window's upper end, is therefore no sign that it's stable. In the other limit, if its carbon can also become graphite with no barrier, which may be too easy, the precursor alone first goes on depositing at 250 °C in rev-vdW-DF2. Only bare C atoms and chains become graphite, so any other fragments can jam the face, and delay that by over 100 K."}, {"member": "Ir(cod)Cp", "note": "No temperature can be given in rev-vdW-DF2, r²SCAN+rVV10, optB88-vdW and RPBE. In the model all sites are alike, and each fragment and top has the best place that was found, so on this face every site can act as the step's edge, and the terraces have no paths of their own. As the precursor lands, a ligand already lets go of much of its hold on the metal, so its binding includes that, and its first barriers aren't those of the whole molecule. Whether a search finds such a form is partly chance, and can make similar precursors' binding differ by over 2 eV. The precursor's carbon has no sink in the model's main runs, so any that stays shuts the face, and limits the growth by assumption. A lack of deposition by the precursor alone, or a window's upper end, is therefore no sign that it's stable. In the other limit, if its carbon can also become graphite with no barrier, which may be too easy, the precursor alone first goes on depositing at 400 °C in rev-vdW-DF2. Only bare C atoms and chains become graphite, so any other fragments can jam the face, and delay that by over 100 K."}, {"member": "Ir(hfac)(CO)2", "note": "No temperature can be given in rev-vdW-DF2, r²SCAN+rVV10, optB88-vdW and RPBE. In the model all sites are alike, and each fragment and top has the best place that was found, so on this face every site can act as the step's edge, and the terraces have no paths of their own. As the precursor lands, a ligand already lets go of much of its hold on the metal, so its binding includes that, and its first barriers aren't those of the whole molecule. Whether a search finds such a form is partly chance, and can make similar precursors' binding differ by over 2 eV. The precursor's carbon has no sink in the model's main runs, so any that stays shuts the face, and limits the growth by assumption. A lack of deposition by the precursor alone, or a window's upper end, is therefore no sign that it's stable. In the other limit, if its carbon can also become graphite with no barrier, which may be too easy, the precursor alone still stops up to 650 °C in rev-vdW-DF2. Other residues, or fragments that don't reach bare C, can still shut the face, so that is no sign of stability either."}, {"member": "IrCp(CO)2", "note": "No temperature can be given in rev-vdW-DF2, r²SCAN+rVV10 and RPBE. In the model all sites are alike, and each fragment and top has the best place that was found, so on this face every site can act as the step's edge, and the terraces have no paths of their own. As the precursor lands, a ligand already lets go of much of its hold on the metal, so its binding includes that, and its first barriers aren't those of the whole molecule. Whether a search finds such a form is partly chance, and can make similar precursors' binding differ by over 2 eV. The precursor's carbon has no sink in the model's main runs, so any that stays shuts the face, and limits the growth by assumption. A lack of deposition by the precursor alone, or a window's upper end, is therefore no sign that it's stable. In the other limit, if its carbon can also become graphite with no barrier, which may be too easy, the precursor alone first goes on depositing at 425 °C in rev-vdW-DF2. Only bare C atoms and chains become graphite, so any other fragments can jam the face, and delay that by over 100 K.", "optB88-vdW": 773.0}, {"member": "IrF6", "note": "None up to 923 K in rev-vdW-DF2, r²SCAN+rVV10, optB88-vdW and RPBE. In the model all sites are alike, and each fragment and top has the best place that was found, so on this face every site can act as the step's edge, and the terraces have no paths of their own."}]}, {"quantity": "the lowest temperature at which one dose of the precursor by itself leaves a C atom a nm² in broken ligands, in K", "methods_and_checks": ["Our own mean-field simulations of thermal ALD on one face of the film, every 25 °C from 50 to 650 °C, with rate constants from plane-wave DFT: rev-vdW-DF2's structures and vibrations, and each functional's single points. Doses are 10 Pa of the precursor for 2 s and 100 Pa of each co-reactant for 10 s. optB88-vdW is close kin to rev-vdW-DF2, and RPBE has no dispersion, which can give a molecule a false barrier to landing. The model has only the film's own surface and buries free carbon only where a quantity says so, so it can miss the decomposition that ends a real window. It assumes that by-products never return, so that an uphill cycle can run, that a dose of Si or B limits itself, and that just one layer of a compound film can react in a cycle, and mixes freely. It also assumes that H and a co-reactant's own species don't crowd the precursor's, though in DFT's layers they do. Many windows rest on that, so a note gives rev-vdW-DF2's value with shared crowding where it differs. Each cycle has its own list of steps, whose choice can change a carbon-bearing precursor's growth hundreds of times, and decide whether there is any. A full layer can jam, since a step's products need their whole size in it, which can give a false lack of growth. Growth can be very sensitive to those sizes: making one residue 7% smaller cut one cycle's a hundredfold, and giving fragments that differ only in H their own sizes, in place of one, moved some onsets by over 200 K, in several functionals alike. Growth counts as the film's where it's near its composition, the precursor doesn't go on depositing with its residues, and no one foreign solid stays favoured, with over one atom a nm² of its foreign elements on the face, through all the doses (in unlimited growth, the precursor's) of the last cycle, or of most of the last ones where they swing. One usually is after some dose, so a real film may be impure. Growth doesn't count as self-limited where a longer dose of the precursor, or of a co-reactant with Al or Zn, was found to raise the deposit steeply, to several layers. All four functionals put every checked deposition from a halide, a carbonyl or RuO4 too far uphill, by about half of its enthalpy's mean size, so a lack of growth, or etching, may be false even where they agree. This model missed our pass mark against published processes (70% of each outcome right, and temperatures within 50 K, better than guessing their median and 75% in order). So did an earlier version, whose cases guided its changes. It ran at its own doses, on flat faces, and is fitted to no case, but wasn't built blind to any. Growth counted, self-limited or not, at any temperature that the paper tried, unless one foreign solid stayed favoured. The figures are rev-vdW-DF2's. Its new cases are too few for a pass. Of 6 processes that grew the metal, it grew it in 3, but all of those are just old cases with one more dose. In 6 that grew an oxide or a nitride, it grew no metal, but nothing else either. For 7 precursors, its temperatures of decomposition were a mean 219 K from the published ones (42% of the absolute temperature; +162 K with its sign), or 120 K (23%; +40 K) if their carbon can become graphite, against 85 K for guessing their median. Many of the published ones are only upper bounds, and one is disputed. On the old cases, which are no test of the changes, it grew the metal in 19 of the 24 that did (RPBE in 4, and rev-vdW-DF2 in 2 if every adsorbate crowds every other), and wrongly in 3 of the 11 that didn't. It was off by 78 K (16%; +58 K) in 18 lowest reported temperatures of growth, against 47 K for guessing, and by 267 K (50%; +255 K) in 8 of decomposition, or 126 K (24%; +37 K) with graphite, against 86 K. Temperatures outside 50 to 650 °C count as those ends, and without graphite 9 of the 15 precursors didn't decompose below 650 °C. Most of the processes that grew the metal burn the ligands of Ru, Rh or Ir, and none confirms the model's growth from a chloride, or of a silicide or an aluminide. The model also missed our pass mark on published processes for Co, Cu, Ni, Pt, W and four nitrides, with no silicide or aluminide among them. They were listed beforehand, but the model was then changed after runs on closely related cycles, and a few weren't calculated. In rev-vdW-DF2 it grew the metal in 13 of 15 that did (7 if every adsorbate crowds every other, and 4 in RPBE), though two of those were only a Cu precursor's own decomposition. The count stayed at 13 until more of nitrogen's steps were added, which made it 14, but that came after these results had been seen, so the gain is no test. It grew the metal in just 2 of 12 more that had been set aside as poorer tests. It grew a conducting nitride in 2 of 10 that did, and only from 450 °C. Of 28 that gave an oxide, another nitride or nothing, it wrongly grew the conductor in 11 (4 with that crowding), and nothing in 14. With O₂ or O₃ as the only co-reactant, all 12 processes of Co, Cu, Ni and W really gave oxides, but it gave the metal in 7. It was off by a mean 122 K (23% of the absolute temperature; +89 K with its sign) in 11 lowest reported temperatures of growth, most of all on the nitrides, against 79 K for guessing their median. In 11 temperatures of decomposition, many only bounds and none on Cu or Ni, it was off by 264 K (51%; +264 K), or 135 K (26%; +84 K) with graphite, against 66 K. Those figures count as 650 °C the 2 that didn't grow below that, and the 7 that didn't decompose (1 with graphite)."], "members": [{"member": "Ir(C2H4)2(acac)", "note": "Perhaps lower in rev-vdW-DF2, r²SCAN+rVV10, optB88-vdW and RPBE. In the model all sites are alike, and each fragment and top has the best place that was found, so on this face every site can act as the step's edge, and the terraces have no paths of their own. The precursor's carbon has no sink in the model's main runs, so any that stays shuts the face, and limits the growth by assumption. A lack of deposition by the precursor alone, or a window's upper end, is therefore no sign that it's stable. In the other limit, if its carbon can also become graphite with no barrier, which may be too easy, the precursor alone first goes on depositing at 200 °C in rev-vdW-DF2. Only bare C atoms and chains become graphite, so any other fragments can jam the face, and delay that by over 100 K.", "rev-vdW-DF2": 323.0, "r²SCAN+rVV10": 323.0, "optB88-vdW": 323.0, "RPBE": 323.0}, {"member": "Ir(C2H4)2Cp", "note": "Perhaps lower in rev-vdW-DF2, r²SCAN+rVV10, optB88-vdW and RPBE. In the model all sites are alike, and each fragment and top has the best place that was found, so on this face every site can act as the step's edge, and the terraces have no paths of their own. As the precursor lands, a ligand already lets go of much of its hold on the metal, so its binding includes that, and its first barriers aren't those of the whole molecule. Whether a search finds such a form is partly chance, and can make similar precursors' binding differ by over 2 eV. The precursor's carbon has no sink in the model's main runs, so any that stays shuts the face, and limits the growth by assumption. A lack of deposition by the precursor alone, or a window's upper end, is therefore no sign that it's stable. In the other limit, if its carbon can also become graphite with no barrier, which may be too easy, the precursor alone first goes on depositing at 400 °C in rev-vdW-DF2. Only bare C atoms and chains become graphite, so any other fragments can jam the face, and delay that by over 100 K.", "rev-vdW-DF2": 323.0, "r²SCAN+rVV10": 323.0, "optB88-vdW": 323.0, "RPBE": 323.0}, {"member": "Ir(CH2CHCH2)(CO)3", "note": "Perhaps lower in RPBE. With shared crowding, 323 K. In the model all sites are alike, and each fragment and top has the best place that was found, so on this face every site can act as the step's edge, and the terraces have no paths of their own. As the precursor lands, a ligand already lets go of much of its hold on the metal, so its binding includes that, and its first barriers aren't those of the whole molecule. Whether a search finds such a form is partly chance, and can make similar precursors' binding differ by over 2 eV. The precursor's carbon has no sink in the model's main runs, so any that stays shuts the face, and limits the growth by assumption. A lack of deposition by the precursor alone, or a window's upper end, is therefore no sign that it's stable. In the other limit, if its carbon can also become graphite with no barrier, which may be too easy, the precursor alone first goes on depositing at 50 °C in rev-vdW-DF2. Only bare C atoms and chains become graphite, so any other fragments can jam the face, and delay that by over 100 K.", "rev-vdW-DF2": 373.0, "r²SCAN+rVV10": 348.0, "optB88-vdW": 398.0, "RPBE": 323.0}, {"member": "Ir(CH2CHCH2)3", "note": "Perhaps lower in rev-vdW-DF2, r²SCAN+rVV10, optB88-vdW and RPBE. In the model all sites are alike, and each fragment and top has the best place that was found, so on this face every site can act as the step's edge, and the terraces have no paths of their own. As the precursor lands, a ligand already lets go of much of its hold on the metal, so its binding includes that, and its first barriers aren't those of the whole molecule. Whether a search finds such a form is partly chance, and can make similar precursors' binding differ by over 2 eV. The precursor's carbon has no sink in the model's main runs, so any that stays shuts the face, and limits the growth by assumption. A lack of deposition by the precursor alone, or a window's upper end, is therefore no sign that it's stable. In the other limit, if its carbon can also become graphite with no barrier, which may be too easy, the precursor alone first goes on depositing at 50 °C in rev-vdW-DF2. Only bare C atoms and chains become graphite, so any other fragments can jam the face, and delay that by over 100 K.", "rev-vdW-DF2": 323.0, "r²SCAN+rVV10": 323.0, "optB88-vdW": 323.0, "RPBE": 323.0}, {"member": "Ir(CH2CHCHCH2)Cp", "note": "Perhaps lower in rev-vdW-DF2, r²SCAN+rVV10, optB88-vdW and RPBE. In the model all sites are alike, and each fragment and top has the best place that was found, so on this face every site can act as the step's edge, and the terraces have no paths of their own. As the precursor lands, a ligand already lets go of much of its hold on the metal, so its binding includes that, and its first barriers aren't those of the whole molecule. Whether a search finds such a form is partly chance, and can make similar precursors' binding differ by over 2 eV. The precursor's carbon has no sink in the model's main runs, so any that stays shuts the face, and limits the growth by assumption. A lack of deposition by the precursor alone, or a window's upper end, is therefore no sign that it's stable. In the other limit, if its carbon can also become graphite with no barrier, which may be too easy, the precursor alone first goes on depositing at 375 °C in rev-vdW-DF2. Only bare C atoms and chains become graphite, so any other fragments can jam the face, and delay that by over 100 K.", "rev-vdW-DF2": 323.0, "r²SCAN+rVV10": 323.0, "optB88-vdW": 323.0, "RPBE": 323.0}, {"member": "Ir(EtCp)(chd)", "note": "Perhaps lower in rev-vdW-DF2, r²SCAN+rVV10, optB88-vdW and RPBE. At 550 to 600 °C in rev-vdW-DF2 the deposit rises in step with the precursor's dose, though the precursor alone deposits almost nothing. That run has only the shared steps, and may crowd the precursor's own O, N or Si differently, so either result may be false. In the model all sites are alike, and each fragment and top has the best place that was found, so on this face every site can act as the step's edge, and the terraces have no paths of their own. As the precursor lands, a ligand already lets go of much of its hold on the metal, so its binding includes that, and its first barriers aren't those of the whole molecule. Whether a search finds such a form is partly chance, and can make similar precursors' binding differ by over 2 eV. The precursor's carbon has no sink in the model's main runs, so any that stays shuts the face, and limits the growth by assumption. A lack of deposition by the precursor alone, or a window's upper end, is therefore no sign that it's stable. In the other limit, if its carbon can also become graphite with no barrier, which may be too easy, the precursor alone first goes on depositing at 50 °C in rev-vdW-DF2. Only bare C atoms and chains become graphite, so any other fragments can jam the face, and delay that by over 100 K.", "rev-vdW-DF2": 323.0, "r²SCAN+rVV10": 323.0, "optB88-vdW": 323.0, "RPBE": 323.0}, {"member": "Ir(EtCp)(cod)", "note": "Perhaps lower in rev-vdW-DF2, r²SCAN+rVV10, optB88-vdW and RPBE. In the model all sites are alike, and each fragment and top has the best place that was found, so on this face every site can act as the step's edge, and the terraces have no paths of their own. As the precursor lands, a ligand already lets go of much of its hold on the metal, so its binding includes that, and its first barriers aren't those of the whole molecule. Whether a search finds such a form is partly chance, and can make similar precursors' binding differ by over 2 eV. The precursor's carbon has no sink in the model's main runs, so any that stays shuts the face, and limits the growth by assumption. A lack of deposition by the precursor alone, or a window's upper end, is therefore no sign that it's stable. In the other limit, if its carbon can also become graphite with no barrier, which may be too easy, the precursor alone first goes on depositing at 375 °C in rev-vdW-DF2. Only bare C atoms and chains become graphite, so any other fragments can jam the face, and delay that by over 100 K.", "rev-vdW-DF2": 323.0, "r²SCAN+rVV10": 323.0, "optB88-vdW": 323.0, "RPBE": 323.0}, {"member": "Ir(MeCp)(chd)", "note": "Perhaps lower in rev-vdW-DF2, r²SCAN+rVV10, optB88-vdW and RPBE. At 300 °C in rev-vdW-DF2 the deposit rises in step with the precursor's dose, though the precursor alone deposits almost nothing. That run has only the shared steps, and may crowd the precursor's own O, N or Si differently, so either result may be false. In the model all sites are alike, and each fragment and top has the best place that was found, so on this face every site can act as the step's edge, and the terraces have no paths of their own. As the precursor lands, a ligand already lets go of much of its hold on the metal, so its binding includes that, and its first barriers aren't those of the whole molecule. Whether a search finds such a form is partly chance, and can make similar precursors' binding differ by over 2 eV. The precursor's carbon has no sink in the model's main runs, so any that stays shuts the face, and limits the growth by assumption. A lack of deposition by the precursor alone, or a window's upper end, is therefore no sign that it's stable. In the other limit, if its carbon can also become graphite with no barrier, which may be too easy, the precursor alone first goes on depositing at 75 °C in rev-vdW-DF2. Only bare C atoms and chains become graphite, so any other fragments can jam the face, and delay that by over 100 K.", "rev-vdW-DF2": 323.0, "r²SCAN+rVV10": 323.0, "optB88-vdW": 323.0, "RPBE": 323.0}, {"member": "Ir(MeCp)(cod)", "note": "Perhaps lower in rev-vdW-DF2, r²SCAN+rVV10, optB88-vdW and RPBE. In the model all sites are alike, and each fragment and top has the best place that was found, so on this face every site can act as the step's edge, and the terraces have no paths of their own. As the precursor lands, a ligand already lets go of much of its hold on the metal, so its binding includes that, and its first barriers aren't those of the whole molecule. Whether a search finds such a form is partly chance, and can make similar precursors' binding differ by over 2 eV. The precursor's carbon has no sink in the model's main runs, so any that stays shuts the face, and limits the growth by assumption. A lack of deposition by the precursor alone, or a window's upper end, is therefore no sign that it's stable. In the other limit, if its carbon can also become graphite with no barrier, which may be too easy, the precursor alone first goes on depositing at 375 °C in rev-vdW-DF2. Only bare C atoms and chains become graphite, so any other fragments can jam the face, and delay that by over 100 K.", "rev-vdW-DF2": 323.0, "r²SCAN+rVV10": 323.0, "optB88-vdW": 323.0, "RPBE": 323.0}, {"member": "Ir(acac)(CO)2", "note": "Perhaps lower in rev-vdW-DF2, r²SCAN+rVV10, optB88-vdW and RPBE. In the model all sites are alike, and each fragment and top has the best place that was found, so on this face every site can act as the step's edge, and the terraces have no paths of their own. As the precursor lands, a ligand already lets go of much of its hold on the metal, so its binding includes that, and its first barriers aren't those of the whole molecule. Whether a search finds such a form is partly chance, and can make similar precursors' binding differ by over 2 eV. The precursor's carbon has no sink in the model's main runs, so any that stays shuts the face, and limits the growth by assumption. A lack of deposition by the precursor alone, or a window's upper end, is therefore no sign that it's stable. In the other limit, if its carbon can also become graphite with no barrier, which may be too easy, the precursor alone first goes on depositing at 200 °C in rev-vdW-DF2. Only bare C atoms and chains become graphite, so any other fragments can jam the face, and delay that by over 100 K.", "rev-vdW-DF2": 323.0, "r²SCAN+rVV10": 323.0, "optB88-vdW": 323.0, "RPBE": 323.0}, {"member": "Ir(acac)3", "note": "None up to 923 K in RPBE. Perhaps lower in rev-vdW-DF2, r²SCAN+rVV10 and optB88-vdW. In the model all sites are alike, and each fragment and top has the best place that was found, so on this face every site can act as the step's edge, and the terraces have no paths of their own. The precursor's carbon has no sink in the model's main runs, so any that stays shuts the face, and limits the growth by assumption. A lack of deposition by the precursor alone, or a window's upper end, is therefore no sign that it's stable. In the other limit, if its carbon can also become graphite with no barrier, which may be too easy, the precursor alone first goes on depositing at 250 °C in rev-vdW-DF2. Only bare C atoms and chains become graphite, so any other fragments can jam the face, and delay that by over 100 K.", "rev-vdW-DF2": 323.0, "r²SCAN+rVV10": 323.0, "optB88-vdW": 323.0}, {"member": "Ir(cod)Cp", "note": "Perhaps lower in rev-vdW-DF2, r²SCAN+rVV10, optB88-vdW and RPBE. In the model all sites are alike, and each fragment and top has the best place that was found, so on this face every site can act as the step's edge, and the terraces have no paths of their own. As the precursor lands, a ligand already lets go of much of its hold on the metal, so its binding includes that, and its first barriers aren't those of the whole molecule. Whether a search finds such a form is partly chance, and can make similar precursors' binding differ by over 2 eV. The precursor's carbon has no sink in the model's main runs, so any that stays shuts the face, and limits the growth by assumption. A lack of deposition by the precursor alone, or a window's upper end, is therefore no sign that it's stable. In the other limit, if its carbon can also become graphite with no barrier, which may be too easy, the precursor alone first goes on depositing at 400 °C in rev-vdW-DF2. Only bare C atoms and chains become graphite, so any other fragments can jam the face, and delay that by over 100 K.", "rev-vdW-DF2": 323.0, "r²SCAN+rVV10": 323.0, "optB88-vdW": 323.0, "RPBE": 323.0}, {"member": "Ir(hfac)(CO)2", "note": "Perhaps lower in rev-vdW-DF2, r²SCAN+rVV10, optB88-vdW and RPBE. In the model all sites are alike, and each fragment and top has the best place that was found, so on this face every site can act as the step's edge, and the terraces have no paths of their own. As the precursor lands, a ligand already lets go of much of its hold on the metal, so its binding includes that, and its first barriers aren't those of the whole molecule. Whether a search finds such a form is partly chance, and can make similar precursors' binding differ by over 2 eV. The precursor's carbon has no sink in the model's main runs, so any that stays shuts the face, and limits the growth by assumption. A lack of deposition by the precursor alone, or a window's upper end, is therefore no sign that it's stable. In the other limit, if its carbon can also become graphite with no barrier, which may be too easy, the precursor alone still stops up to 650 °C in rev-vdW-DF2. Other residues, or fragments that don't reach bare C, can still shut the face, so that is no sign of stability either.", "rev-vdW-DF2": 323.0, "r²SCAN+rVV10": 323.0, "optB88-vdW": 323.0, "RPBE": 323.0}, {"member": "IrCp(CO)2", "note": "Perhaps lower in rev-vdW-DF2, r²SCAN+rVV10, optB88-vdW and RPBE. In the model all sites are alike, and each fragment and top has the best place that was found, so on this face every site can act as the step's edge, and the terraces have no paths of their own. As the precursor lands, a ligand already lets go of much of its hold on the metal, so its binding includes that, and its first barriers aren't those of the whole molecule. Whether a search finds such a form is partly chance, and can make similar precursors' binding differ by over 2 eV. The precursor's carbon has no sink in the model's main runs, so any that stays shuts the face, and limits the growth by assumption. A lack of deposition by the precursor alone, or a window's upper end, is therefore no sign that it's stable. In the other limit, if its carbon can also become graphite with no barrier, which may be too easy, the precursor alone first goes on depositing at 425 °C in rev-vdW-DF2. Only bare C atoms and chains become graphite, so any other fragments can jam the face, and delay that by over 100 K.", "rev-vdW-DF2": 323.0, "r²SCAN+rVV10": 323.0, "optB88-vdW": 323.0, "RPBE": 323.0}], "agreement": {"margin": 25.0, "all methods but RPBE": {"on_each_member's_sign": {"agree": 14, "disagree": 0}, "on_each_pair's_order": {"agree": 0, "disagree": 0, "too_close_to_tell": 91}}, "all methods": {"on_each_member's_sign": {"agree": 14, "disagree": 0}, "on_each_pair's_order": {"agree": 0, "disagree": 0, "too_close_to_tell": 91}}, "r²SCAN+rVV10 against rev-vdW-DF2": {"on_each_member's_sign": {"agree": 14, "disagree": 0}, "on_each_pair's_order": {"agree": 0, "disagree": 0, "too_close_to_tell": 91}, "mean_difference": -1.79, "mean_absolute_difference_as_percent_of_the_mean_size": 0.5, "mean_absolute_difference_in_changes_between_members_as_percent_of_their_mean_size": null}, "optB88-vdW against rev-vdW-DF2": {"on_each_member's_sign": {"agree": 14, "disagree": 0}, "on_each_pair's_order": {"agree": 13, "disagree": 0, "too_close_to_tell": 78}, "mean_difference": 1.79, "mean_absolute_difference_as_percent_of_the_mean_size": 0.5, "mean_absolute_difference_in_changes_between_members_as_percent_of_their_mean_size": null}, "RPBE against rev-vdW-DF2": {"on_each_member's_sign": {"agree": 13, "disagree": 0}, "on_each_pair's_order": {"agree": 0, "disagree": 0, "too_close_to_tell": 78}, "mean_difference": -3.85, "mean_absolute_difference_as_percent_of_the_mean_size": 1.2, "mean_absolute_difference_in_changes_between_members_as_percent_of_their_mean_size": null}}}, {"quantity": "the lowest temperature at which the precursor by itself goes on depositing if its carbon can also become graphite with no barrier, in K", "methods_and_checks": ["Our own mean-field simulations of thermal ALD on one face of the film, every 25 °C from 50 to 650 °C, with rate constants from plane-wave DFT: rev-vdW-DF2's structures and vibrations, and each functional's single points. Doses are 10 Pa of the precursor for 2 s and 100 Pa of each co-reactant for 10 s. optB88-vdW is close kin to rev-vdW-DF2, and RPBE has no dispersion, which can give a molecule a false barrier to landing. The model has only the film's own surface and buries free carbon only where a quantity says so, so it can miss the decomposition that ends a real window. It assumes that by-products never return, so that an uphill cycle can run, that a dose of Si or B limits itself, and that just one layer of a compound film can react in a cycle, and mixes freely. It also assumes that H and a co-reactant's own species don't crowd the precursor's, though in DFT's layers they do. Many windows rest on that, so a note gives rev-vdW-DF2's value with shared crowding where it differs. Each cycle has its own list of steps, whose choice can change a carbon-bearing precursor's growth hundreds of times, and decide whether there is any. A full layer can jam, since a step's products need their whole size in it, which can give a false lack of growth. Growth can be very sensitive to those sizes: making one residue 7% smaller cut one cycle's a hundredfold, and giving fragments that differ only in H their own sizes, in place of one, moved some onsets by over 200 K, in several functionals alike. Growth counts as the film's where it's near its composition, the precursor doesn't go on depositing with its residues, and no one foreign solid stays favoured, with over one atom a nm² of its foreign elements on the face, through all the doses (in unlimited growth, the precursor's) of the last cycle, or of most of the last ones where they swing. One usually is after some dose, so a real film may be impure. Growth doesn't count as self-limited where a longer dose of the precursor, or of a co-reactant with Al or Zn, was found to raise the deposit steeply, to several layers. All four functionals put every checked deposition from a halide, a carbonyl or RuO4 too far uphill, by about half of its enthalpy's mean size, so a lack of growth, or etching, may be false even where they agree. This model missed our pass mark against published processes (70% of each outcome right, and temperatures within 50 K, better than guessing their median and 75% in order). So did an earlier version, whose cases guided its changes. It ran at its own doses, on flat faces, and is fitted to no case, but wasn't built blind to any. Growth counted, self-limited or not, at any temperature that the paper tried, unless one foreign solid stayed favoured. The figures are rev-vdW-DF2's. Its new cases are too few for a pass. Of 6 processes that grew the metal, it grew it in 3, but all of those are just old cases with one more dose. In 6 that grew an oxide or a nitride, it grew no metal, but nothing else either. For 7 precursors, its temperatures of decomposition were a mean 219 K from the published ones (42% of the absolute temperature; +162 K with its sign), or 120 K (23%; +40 K) if their carbon can become graphite, against 85 K for guessing their median. Many of the published ones are only upper bounds, and one is disputed. On the old cases, which are no test of the changes, it grew the metal in 19 of the 24 that did (RPBE in 4, and rev-vdW-DF2 in 2 if every adsorbate crowds every other), and wrongly in 3 of the 11 that didn't. It was off by 78 K (16%; +58 K) in 18 lowest reported temperatures of growth, against 47 K for guessing, and by 267 K (50%; +255 K) in 8 of decomposition, or 126 K (24%; +37 K) with graphite, against 86 K. Temperatures outside 50 to 650 °C count as those ends, and without graphite 9 of the 15 precursors didn't decompose below 650 °C. Most of the processes that grew the metal burn the ligands of Ru, Rh or Ir, and none confirms the model's growth from a chloride, or of a silicide or an aluminide. The model also missed our pass mark on published processes for Co, Cu, Ni, Pt, W and four nitrides, with no silicide or aluminide among them. They were listed beforehand, but the model was then changed after runs on closely related cycles, and a few weren't calculated. In rev-vdW-DF2 it grew the metal in 13 of 15 that did (7 if every adsorbate crowds every other, and 4 in RPBE), though two of those were only a Cu precursor's own decomposition. The count stayed at 13 until more of nitrogen's steps were added, which made it 14, but that came after these results had been seen, so the gain is no test. It grew the metal in just 2 of 12 more that had been set aside as poorer tests. It grew a conducting nitride in 2 of 10 that did, and only from 450 °C. Of 28 that gave an oxide, another nitride or nothing, it wrongly grew the conductor in 11 (4 with that crowding), and nothing in 14. With O₂ or O₃ as the only co-reactant, all 12 processes of Co, Cu, Ni and W really gave oxides, but it gave the metal in 7. It was off by a mean 122 K (23% of the absolute temperature; +89 K with its sign) in 11 lowest reported temperatures of growth, most of all on the nitrides, against 79 K for guessing their median. In 11 temperatures of decomposition, many only bounds and none on Cu or Ni, it was off by 264 K (51%; +264 K), or 135 K (26%; +84 K) with graphite, against 66 K. Those figures count as 650 °C the 2 that didn't grow below that, and the 7 that didn't decompose (1 with graphite)."], "members": [{"member": "Ir(C2H4)2(acac)", "note": "In the model all sites are alike, and each fragment and top has the best place that was found, so on this face every site can act as the step's edge, and the terraces have no paths of their own. The precursor's carbon has no sink in the model's main runs, so any that stays shuts the face, and limits the growth by assumption. A lack of deposition by the precursor alone, or a window's upper end, is therefore no sign that it's stable. In the other limit, if its carbon can also become graphite with no barrier, which may be too easy, the precursor alone first goes on depositing at 200 °C in rev-vdW-DF2. Only bare C atoms and chains become graphite, so any other fragments can jam the face, and delay that by over 100 K.", "rev-vdW-DF2": 473.0, "RPBE": 573.0}, {"member": "Ir(C2H4)2Cp", "note": "Perhaps lower in r²SCAN+rVV10. In the model all sites are alike, and each fragment and top has the best place that was found, so on this face every site can act as the step's edge, and the terraces have no paths of their own. As the precursor lands, a ligand already lets go of much of its hold on the metal, so its binding includes that, and its first barriers aren't those of the whole molecule. Whether a search finds such a form is partly chance, and can make similar precursors' binding differ by over 2 eV. The precursor's carbon has no sink in the model's main runs, so any that stays shuts the face, and limits the growth by assumption. A lack of deposition by the precursor alone, or a window's upper end, is therefore no sign that it's stable. In the other limit, if its carbon can also become graphite with no barrier, which may be too easy, the precursor alone first goes on depositing at 400 °C in rev-vdW-DF2. Only bare C atoms and chains become graphite, so any other fragments can jam the face, and delay that by over 100 K.", "rev-vdW-DF2": 673.0, "r²SCAN+rVV10": 323.0, "optB88-vdW": 673.0, "RPBE": 623.0}, {"member": "Ir(CH2CHCH2)(CO)3", "note": "Perhaps lower in rev-vdW-DF2 and optB88-vdW. With shared crowding, 348 K. In the model all sites are alike, and each fragment and top has the best place that was found, so on this face every site can act as the step's edge, and the terraces have no paths of their own. As the precursor lands, a ligand already lets go of much of its hold on the metal, so its binding includes that, and its first barriers aren't those of the whole molecule. Whether a search finds such a form is partly chance, and can make similar precursors' binding differ by over 2 eV. The precursor's carbon has no sink in the model's main runs, so any that stays shuts the face, and limits the growth by assumption. A lack of deposition by the precursor alone, or a window's upper end, is therefore no sign that it's stable. In the other limit, if its carbon can also become graphite with no barrier, which may be too easy, the precursor alone first goes on depositing at 50 °C in rev-vdW-DF2. Only bare C atoms and chains become graphite, so any other fragments can jam the face, and delay that by over 100 K.", "rev-vdW-DF2": 323.0, "r²SCAN+rVV10": 348.0, "optB88-vdW": 323.0}, {"member": "Ir(CH2CHCH2)3", "note": "Perhaps lower in rev-vdW-DF2, r²SCAN+rVV10 and optB88-vdW. In the model all sites are alike, and each fragment and top has the best place that was found, so on this face every site can act as the step's edge, and the terraces have no paths of their own. As the precursor lands, a ligand already lets go of much of its hold on the metal, so its binding includes that, and its first barriers aren't those of the whole molecule. Whether a search finds such a form is partly chance, and can make similar precursors' binding differ by over 2 eV. The precursor's carbon has no sink in the model's main runs, so any that stays shuts the face, and limits the growth by assumption. A lack of deposition by the precursor alone, or a window's upper end, is therefore no sign that it's stable. In the other limit, if its carbon can also become graphite with no barrier, which may be too easy, the precursor alone first goes on depositing at 50 °C in rev-vdW-DF2. Only bare C atoms and chains become graphite, so any other fragments can jam the face, and delay that by over 100 K.", "rev-vdW-DF2": 323.0, "r²SCAN+rVV10": 323.0, "optB88-vdW": 323.0, "RPBE": 523.0}, {"member": "Ir(CH2CHCHCH2)Cp", "note": "In the model all sites are alike, and each fragment and top has the best place that was found, so on this face every site can act as the step's edge, and the terraces have no paths of their own. As the precursor lands, a ligand already lets go of much of its hold on the metal, so its binding includes that, and its first barriers aren't those of the whole molecule. Whether a search finds such a form is partly chance, and can make similar precursors' binding differ by over 2 eV. The precursor's carbon has no sink in the model's main runs, so any that stays shuts the face, and limits the growth by assumption. A lack of deposition by the precursor alone, or a window's upper end, is therefore no sign that it's stable. In the other limit, if its carbon can also become graphite with no barrier, which may be too easy, the precursor alone first goes on depositing at 375 °C in rev-vdW-DF2. Only bare C atoms and chains become graphite, so any other fragments can jam the face, and delay that by over 100 K.", "rev-vdW-DF2": 648.0, "r²SCAN+rVV10": 673.0, "optB88-vdW": 623.0, "RPBE": 548.0}, {"member": "Ir(EtCp)(chd)", "note": "Perhaps lower in rev-vdW-DF2 and optB88-vdW. At 550 to 600 °C in rev-vdW-DF2 the deposit rises in step with the precursor's dose, though the precursor alone deposits almost nothing. That run has only the shared steps, and may crowd the precursor's own O, N or Si differently, so either result may be false. In the model all sites are alike, and each fragment and top has the best place that was found, so on this face every site can act as the step's edge, and the terraces have no paths of their own. As the precursor lands, a ligand already lets go of much of its hold on the metal, so its binding includes that, and its first barriers aren't those of the whole molecule. Whether a search finds such a form is partly chance, and can make similar precursors' binding differ by over 2 eV. The precursor's carbon has no sink in the model's main runs, so any that stays shuts the face, and limits the growth by assumption. A lack of deposition by the precursor alone, or a window's upper end, is therefore no sign that it's stable. In the other limit, if its carbon can also become graphite with no barrier, which may be too easy, the precursor alone first goes on depositing at 50 °C in rev-vdW-DF2. Only bare C atoms and chains become graphite, so any other fragments can jam the face, and delay that by over 100 K.", "rev-vdW-DF2": 323.0, "r²SCAN+rVV10": 748.0, "optB88-vdW": 323.0, "RPBE": 398.0}, {"member": "Ir(EtCp)(cod)", "note": "In the model all sites are alike, and each fragment and top has the best place that was found, so on this face every site can act as the step's edge, and the terraces have no paths of their own. As the precursor lands, a ligand already lets go of much of its hold on the metal, so its binding includes that, and its first barriers aren't those of the whole molecule. Whether a search finds such a form is partly chance, and can make similar precursors' binding differ by over 2 eV. The precursor's carbon has no sink in the model's main runs, so any that stays shuts the face, and limits the growth by assumption. A lack of deposition by the precursor alone, or a window's upper end, is therefore no sign that it's stable. In the other limit, if its carbon can also become graphite with no barrier, which may be too easy, the precursor alone first goes on depositing at 375 °C in rev-vdW-DF2. Only bare C atoms and chains become graphite, so any other fragments can jam the face, and delay that by over 100 K.", "rev-vdW-DF2": 648.0, "r²SCAN+rVV10": 673.0, "optB88-vdW": 673.0, "RPBE": 673.0}, {"member": "Ir(MeCp)(chd)", "note": "At 300 °C in rev-vdW-DF2 the deposit rises in step with the precursor's dose, though the precursor alone deposits almost nothing. That run has only the shared steps, and may crowd the precursor's own O, N or Si differently, so either result may be false. In the model all sites are alike, and each fragment and top has the best place that was found, so on this face every site can act as the step's edge, and the terraces have no paths of their own. As the precursor lands, a ligand already lets go of much of its hold on the metal, so its binding includes that, and its first barriers aren't those of the whole molecule. Whether a search finds such a form is partly chance, and can make similar precursors' binding differ by over 2 eV. The precursor's carbon has no sink in the model's main runs, so any that stays shuts the face, and limits the growth by assumption. A lack of deposition by the precursor alone, or a window's upper end, is therefore no sign that it's stable. In the other limit, if its carbon can also become graphite with no barrier, which may be too easy, the precursor alone first goes on depositing at 75 °C in rev-vdW-DF2. Only bare C atoms and chains become graphite, so any other fragments can jam the face, and delay that by over 100 K.", "rev-vdW-DF2": 348.0, "r²SCAN+rVV10": 373.0, "optB88-vdW": 348.0}, {"member": "Ir(MeCp)(cod)", "note": "In the model all sites are alike, and each fragment and top has the best place that was found, so on this face every site can act as the step's edge, and the terraces have no paths of their own. As the precursor lands, a ligand already lets go of much of its hold on the metal, so its binding includes that, and its first barriers aren't those of the whole molecule. Whether a search finds such a form is partly chance, and can make similar precursors' binding differ by over 2 eV. The precursor's carbon has no sink in the model's main runs, so any that stays shuts the face, and limits the growth by assumption. A lack of deposition by the precursor alone, or a window's upper end, is therefore no sign that it's stable. In the other limit, if its carbon can also become graphite with no barrier, which may be too easy, the precursor alone first goes on depositing at 375 °C in rev-vdW-DF2. Only bare C atoms and chains become graphite, so any other fragments can jam the face, and delay that by over 100 K.", "rev-vdW-DF2": 648.0, "r²SCAN+rVV10": 673.0, "optB88-vdW": 648.0, "RPBE": 548.0}, {"member": "Ir(acac)(CO)2", "note": "In the model all sites are alike, and each fragment and top has the best place that was found, so on this face every site can act as the step's edge, and the terraces have no paths of their own. As the precursor lands, a ligand already lets go of much of its hold on the metal, so its binding includes that, and its first barriers aren't those of the whole molecule. Whether a search finds such a form is partly chance, and can make similar precursors' binding differ by over 2 eV. The precursor's carbon has no sink in the model's main runs, so any that stays shuts the face, and limits the growth by assumption. A lack of deposition by the precursor alone, or a window's upper end, is therefore no sign that it's stable. In the other limit, if its carbon can also become graphite with no barrier, which may be too easy, the precursor alone first goes on depositing at 200 °C in rev-vdW-DF2. Only bare C atoms and chains become graphite, so any other fragments can jam the face, and delay that by over 100 K.", "rev-vdW-DF2": 473.0, "RPBE": 448.0}, {"member": "Ir(acac)3", "note": "No temperature can be given in RPBE. In the model all sites are alike, and each fragment and top has the best place that was found, so on this face every site can act as the step's edge, and the terraces have no paths of their own. The precursor's carbon has no sink in the model's main runs, so any that stays shuts the face, and limits the growth by assumption. A lack of deposition by the precursor alone, or a window's upper end, is therefore no sign that it's stable. In the other limit, if its carbon can also become graphite with no barrier, which may be too easy, the precursor alone first goes on depositing at 250 °C in rev-vdW-DF2. Only bare C atoms and chains become graphite, so any other fragments can jam the face, and delay that by over 100 K.", "rev-vdW-DF2": 523.0, "r²SCAN+rVV10": 548.0}, {"member": "Ir(cod)Cp", "note": "With shared crowding, 648 K. In the model all sites are alike, and each fragment and top has the best place that was found, so on this face every site can act as the step's edge, and the terraces have no paths of their own. As the precursor lands, a ligand already lets go of much of its hold on the metal, so its binding includes that, and its first barriers aren't those of the whole molecule. Whether a search finds such a form is partly chance, and can make similar precursors' binding differ by over 2 eV. The precursor's carbon has no sink in the model's main runs, so any that stays shuts the face, and limits the growth by assumption. A lack of deposition by the precursor alone, or a window's upper end, is therefore no sign that it's stable. In the other limit, if its carbon can also become graphite with no barrier, which may be too easy, the precursor alone first goes on depositing at 400 °C in rev-vdW-DF2. Only bare C atoms and chains become graphite, so any other fragments can jam the face, and delay that by over 100 K.", "rev-vdW-DF2": 673.0, "r²SCAN+rVV10": 673.0, "optB88-vdW": 673.0, "RPBE": 573.0}, {"member": "Ir(hfac)(CO)2", "note": "No temperature can be given in rev-vdW-DF2, optB88-vdW and RPBE. In the model all sites are alike, and each fragment and top has the best place that was found, so on this face every site can act as the step's edge, and the terraces have no paths of their own. As the precursor lands, a ligand already lets go of much of its hold on the metal, so its binding includes that, and its first barriers aren't those of the whole molecule. Whether a search finds such a form is partly chance, and can make similar precursors' binding differ by over 2 eV. The precursor's carbon has no sink in the model's main runs, so any that stays shuts the face, and limits the growth by assumption. A lack of deposition by the precursor alone, or a window's upper end, is therefore no sign that it's stable. In the other limit, if its carbon can also become graphite with no barrier, which may be too easy, the precursor alone still stops up to 650 °C in rev-vdW-DF2. Other residues, or fragments that don't reach bare C, can still shut the face, so that is no sign of stability either.", "r²SCAN+rVV10": 923.0}, {"member": "IrCp(CO)2", "note": "In the model all sites are alike, and each fragment and top has the best place that was found, so on this face every site can act as the step's edge, and the terraces have no paths of their own. As the precursor lands, a ligand already lets go of much of its hold on the metal, so its binding includes that, and its first barriers aren't those of the whole molecule. Whether a search finds such a form is partly chance, and can make similar precursors' binding differ by over 2 eV. The precursor's carbon has no sink in the model's main runs, so any that stays shuts the face, and limits the growth by assumption. A lack of deposition by the precursor alone, or a window's upper end, is therefore no sign that it's stable. In the other limit, if its carbon can also become graphite with no barrier, which may be too easy, the precursor alone first goes on depositing at 425 °C in rev-vdW-DF2. Only bare C atoms and chains become graphite, so any other fragments can jam the face, and delay that by over 100 K.", "RPBE": 648.0}]}, {"quantity": "the width of the film's window of self-limited growth up to 400 °C, in K (25 for each temperature in it)", "methods_and_checks": ["Our own mean-field simulations of thermal ALD on one face of the film, every 25 °C from 50 to 650 °C, with rate constants from plane-wave DFT: rev-vdW-DF2's structures and vibrations, and each functional's single points. Doses are 10 Pa of the precursor for 2 s and 100 Pa of each co-reactant for 10 s. optB88-vdW is close kin to rev-vdW-DF2, and RPBE has no dispersion, which can give a molecule a false barrier to landing. The model has only the film's own surface and buries free carbon only where a quantity says so, so it can miss the decomposition that ends a real window. It assumes that by-products never return, so that an uphill cycle can run, that a dose of Si or B limits itself, and that just one layer of a compound film can react in a cycle, and mixes freely. It also assumes that H and a co-reactant's own species don't crowd the precursor's, though in DFT's layers they do. Many windows rest on that, so a note gives rev-vdW-DF2's value with shared crowding where it differs. Each cycle has its own list of steps, whose choice can change a carbon-bearing precursor's growth hundreds of times, and decide whether there is any. A full layer can jam, since a step's products need their whole size in it, which can give a false lack of growth. Growth can be very sensitive to those sizes: making one residue 7% smaller cut one cycle's a hundredfold, and giving fragments that differ only in H their own sizes, in place of one, moved some onsets by over 200 K, in several functionals alike. Growth counts as the film's where it's near its composition, the precursor doesn't go on depositing with its residues, and no one foreign solid stays favoured, with over one atom a nm² of its foreign elements on the face, through all the doses (in unlimited growth, the precursor's) of the last cycle, or of most of the last ones where they swing. One usually is after some dose, so a real film may be impure. Growth doesn't count as self-limited where a longer dose of the precursor, or of a co-reactant with Al or Zn, was found to raise the deposit steeply, to several layers. All four functionals put every checked deposition from a halide, a carbonyl or RuO4 too far uphill, by about half of its enthalpy's mean size, so a lack of growth, or etching, may be false even where they agree. This model missed our pass mark against published processes (70% of each outcome right, and temperatures within 50 K, better than guessing their median and 75% in order). So did an earlier version, whose cases guided its changes. It ran at its own doses, on flat faces, and is fitted to no case, but wasn't built blind to any. Growth counted, self-limited or not, at any temperature that the paper tried, unless one foreign solid stayed favoured. The figures are rev-vdW-DF2's. Its new cases are too few for a pass. Of 6 processes that grew the metal, it grew it in 3, but all of those are just old cases with one more dose. In 6 that grew an oxide or a nitride, it grew no metal, but nothing else either. For 7 precursors, its temperatures of decomposition were a mean 219 K from the published ones (42% of the absolute temperature; +162 K with its sign), or 120 K (23%; +40 K) if their carbon can become graphite, against 85 K for guessing their median. Many of the published ones are only upper bounds, and one is disputed. On the old cases, which are no test of the changes, it grew the metal in 19 of the 24 that did (RPBE in 4, and rev-vdW-DF2 in 2 if every adsorbate crowds every other), and wrongly in 3 of the 11 that didn't. It was off by 78 K (16%; +58 K) in 18 lowest reported temperatures of growth, against 47 K for guessing, and by 267 K (50%; +255 K) in 8 of decomposition, or 126 K (24%; +37 K) with graphite, against 86 K. Temperatures outside 50 to 650 °C count as those ends, and without graphite 9 of the 15 precursors didn't decompose below 650 °C. Most of the processes that grew the metal burn the ligands of Ru, Rh or Ir, and none confirms the model's growth from a chloride, or of a silicide or an aluminide. The model also missed our pass mark on published processes for Co, Cu, Ni, Pt, W and four nitrides, with no silicide or aluminide among them. They were listed beforehand, but the model was then changed after runs on closely related cycles, and a few weren't calculated. In rev-vdW-DF2 it grew the metal in 13 of 15 that did (7 if every adsorbate crowds every other, and 4 in RPBE), though two of those were only a Cu precursor's own decomposition. The count stayed at 13 until more of nitrogen's steps were added, which made it 14, but that came after these results had been seen, so the gain is no test. It grew the metal in just 2 of 12 more that had been set aside as poorer tests. It grew a conducting nitride in 2 of 10 that did, and only from 450 °C. Of 28 that gave an oxide, another nitride or nothing, it wrongly grew the conductor in 11 (4 with that crowding), and nothing in 14. With O₂ or O₃ as the only co-reactant, all 12 processes of Co, Cu, Ni and W really gave oxides, but it gave the metal in 7. It was off by a mean 122 K (23% of the absolute temperature; +89 K with its sign) in 11 lowest reported temperatures of growth, most of all on the nitrides, against 79 K for guessing their median. In 11 temperatures of decomposition, many only bounds and none on Cu or Ni, it was off by 264 K (51%; +264 K), or 135 K (26%; +84 K) with graphite, against 66 K. Those figures count as 650 °C the 2 that didn't grow below that, and the 7 that didn't decompose (1 with graphite)."], "members": [{"member": "Ir(C2H4)2(acac)", "note": "With shared crowding, 0 K. The precursor's own deposition leaves 0 K of rev-vdW-DF2's window if its carbon can also become graphite with no barrier. At 375 °C rev-vdW-DF2 favours solid C after Ir(C2H4)2(acac), by 1.07 eV an atom. The model keeps such atoms on top, for another dose to remove, so a real film may be less pure, or that solid. In the model all sites are alike, and each fragment and top has the best place that was found, so on this face every site can act as the step's edge, and the terraces have no paths of their own. The precursor's carbon has no sink in the model's main runs, so any that stays shuts the face, and limits the growth by assumption. A lack of deposition by the precursor alone, or a window's upper end, is therefore no sign that it's stable. In the other limit, if its carbon can also become graphite with no barrier, which may be too easy, the precursor alone first goes on depositing at 200 °C in rev-vdW-DF2. Only bare C atoms and chains become graphite, so any other fragments can jam the face, and delay that by over 100 K.", "rev-vdW-DF2": 100.0, "r²SCAN+rVV10": 75.0, "optB88-vdW": 100.0, "RPBE": 100.0}, {"member": "Ir(C2H4)2Cp", "note": "In the model all sites are alike, and each fragment and top has the best place that was found, so on this face every site can act as the step's edge, and the terraces have no paths of their own. As the precursor lands, a ligand already lets go of much of its hold on the metal, so its binding includes that, and its first barriers aren't those of the whole molecule. Whether a search finds such a form is partly chance, and can make similar precursors' binding differ by over 2 eV. The precursor's carbon has no sink in the model's main runs, so any that stays shuts the face, and limits the growth by assumption. A lack of deposition by the precursor alone, or a window's upper end, is therefore no sign that it's stable. In the other limit, if its carbon can also become graphite with no barrier, which may be too easy, the precursor alone first goes on depositing at 400 °C in rev-vdW-DF2. Only bare C atoms and chains become graphite, so any other fragments can jam the face, and delay that by over 100 K. ", "rev-vdW-DF2": 0.0, "r²SCAN+rVV10": 0.0, "optB88-vdW": 0.0, "RPBE": 0.0}, {"member": "Ir(CH2CHCH2)(CO)3", "note": "In the model all sites are alike, and each fragment and top has the best place that was found, so on this face every site can act as the step's edge, and the terraces have no paths of their own. As the precursor lands, a ligand already lets go of much of its hold on the metal, so its binding includes that, and its first barriers aren't those of the whole molecule. Whether a search finds such a form is partly chance, and can make similar precursors' binding differ by over 2 eV. The precursor's carbon has no sink in the model's main runs, so any that stays shuts the face, and limits the growth by assumption. A lack of deposition by the precursor alone, or a window's upper end, is therefore no sign that it's stable. In the other limit, if its carbon can also become graphite with no barrier, which may be too easy, the precursor alone first goes on depositing at 50 °C in rev-vdW-DF2. Only bare C atoms and chains become graphite, so any other fragments can jam the face, and delay that by over 100 K. Growth counts as self-limited at 250 to 275 °C in rev-vdW-DF2; 125 and 250 to 275 °C in r²SCAN+rVV10; 250 to 275 °C in optB88-vdW; 625 to 650 °C in RPBE, though it's unlimited at a lower temperature. Only thresholds tell the two apart, so it may still rise in step with the dose. ", "rev-vdW-DF2": 0.0, "r²SCAN+rVV10": 0.0, "optB88-vdW": 0.0, "RPBE": 0.0}, {"member": "Ir(CH2CHCH2)3", "note": "In the model all sites are alike, and each fragment and top has the best place that was found, so on this face every site can act as the step's edge, and the terraces have no paths of their own. As the precursor lands, a ligand already lets go of much of its hold on the metal, so its binding includes that, and its first barriers aren't those of the whole molecule. Whether a search finds such a form is partly chance, and can make similar precursors' binding differ by over 2 eV. The precursor's carbon has no sink in the model's main runs, so any that stays shuts the face, and limits the growth by assumption. A lack of deposition by the precursor alone, or a window's upper end, is therefore no sign that it's stable. In the other limit, if its carbon can also become graphite with no barrier, which may be too easy, the precursor alone first goes on depositing at 50 °C in rev-vdW-DF2. Only bare C atoms and chains become graphite, so any other fragments can jam the face, and delay that by over 100 K. Growth counts as self-limited at 275 °C in r²SCAN+rVV10; 100 and 275 °C in optB88-vdW, though it's unlimited at a lower temperature. Only thresholds tell the two apart, so it may still rise in step with the dose. ", "rev-vdW-DF2": 0.0, "r²SCAN+rVV10": 0.0, "optB88-vdW": 0.0, "RPBE": 0.0}, {"member": "Ir(CH2CHCHCH2)Cp", "note": "In the model all sites are alike, and each fragment and top has the best place that was found, so on this face every site can act as the step's edge, and the terraces have no paths of their own. As the precursor lands, a ligand already lets go of much of its hold on the metal, so its binding includes that, and its first barriers aren't those of the whole molecule. Whether a search finds such a form is partly chance, and can make similar precursors' binding differ by over 2 eV. The precursor's carbon has no sink in the model's main runs, so any that stays shuts the face, and limits the growth by assumption. A lack of deposition by the precursor alone, or a window's upper end, is therefore no sign that it's stable. In the other limit, if its carbon can also become graphite with no barrier, which may be too easy, the precursor alone first goes on depositing at 375 °C in rev-vdW-DF2. Only bare C atoms and chains become graphite, so any other fragments can jam the face, and delay that by over 100 K. At 375 to 400 and 450 °C in rev-vdW-DF2; 475 °C in r²SCAN+rVV10; 400 and 475 °C in optB88-vdW the cycles don't settle, but swing, and their mean is given. Such swings need the model's uniform layer, and may not be real.", "rev-vdW-DF2": 0.0, "r²SCAN+rVV10": 0.0, "optB88-vdW": 0.0, "RPBE": 0.0}, {"member": "Ir(EtCp)(chd)", "note": "At 550 to 600 °C in rev-vdW-DF2 the deposit rises in step with the precursor's dose, though the precursor alone deposits almost nothing. That run has only the shared steps, and may crowd the precursor's own O, N or Si differently, so either result may be false. In the model all sites are alike, and each fragment and top has the best place that was found, so on this face every site can act as the step's edge, and the terraces have no paths of their own. As the precursor lands, a ligand already lets go of much of its hold on the metal, so its binding includes that, and its first barriers aren't those of the whole molecule. Whether a search finds such a form is partly chance, and can make similar precursors' binding differ by over 2 eV. The precursor's carbon has no sink in the model's main runs, so any that stays shuts the face, and limits the growth by assumption. A lack of deposition by the precursor alone, or a window's upper end, is therefore no sign that it's stable. In the other limit, if its carbon can also become graphite with no barrier, which may be too easy, the precursor alone first goes on depositing at 50 °C in rev-vdW-DF2. Only bare C atoms and chains become graphite, so any other fragments can jam the face, and delay that by over 100 K. Growth counts as self-limited at 75, 350 to 375 and 450 to 525 °C in rev-vdW-DF2; 150 to 200 °C in optB88-vdW; 325 to 350, 450 and 500 to 650 °C in RPBE, though it's unlimited at a lower temperature. Only thresholds tell the two apart, so it may still rise in step with the dose. ", "rev-vdW-DF2": 0.0, "r²SCAN+rVV10": 0.0, "optB88-vdW": 0.0, "RPBE": 0.0}, {"member": "Ir(EtCp)(cod)", "note": "With shared crowding, 25 K. In the model all sites are alike, and each fragment and top has the best place that was found, so on this face every site can act as the step's edge, and the terraces have no paths of their own. As the precursor lands, a ligand already lets go of much of its hold on the metal, so its binding includes that, and its first barriers aren't those of the whole molecule. Whether a search finds such a form is partly chance, and can make similar precursors' binding differ by over 2 eV. The precursor's carbon has no sink in the model's main runs, so any that stays shuts the face, and limits the growth by assumption. A lack of deposition by the precursor alone, or a window's upper end, is therefore no sign that it's stable. In the other limit, if its carbon can also become graphite with no barrier, which may be too easy, the precursor alone first goes on depositing at 375 °C in rev-vdW-DF2. Only bare C atoms and chains become graphite, so any other fragments can jam the face, and delay that by over 100 K. At 350 °C in optB88-vdW the cycles don't settle, but swing, and their mean is given. Such swings need the model's uniform layer, and may not be real.", "rev-vdW-DF2": 0.0, "r²SCAN+rVV10": 0.0, "optB88-vdW": 0.0, "RPBE": 50.0}, {"member": "Ir(MeCp)(chd)", "note": "At 300 °C in rev-vdW-DF2 the deposit rises in step with the precursor's dose, though the precursor alone deposits almost nothing. That run has only the shared steps, and may crowd the precursor's own O, N or Si differently, so either result may be false. In the model all sites are alike, and each fragment and top has the best place that was found, so on this face every site can act as the step's edge, and the terraces have no paths of their own. As the precursor lands, a ligand already lets go of much of its hold on the metal, so its binding includes that, and its first barriers aren't those of the whole molecule. Whether a search finds such a form is partly chance, and can make similar precursors' binding differ by over 2 eV. The precursor's carbon has no sink in the model's main runs, so any that stays shuts the face, and limits the growth by assumption. A lack of deposition by the precursor alone, or a window's upper end, is therefore no sign that it's stable. In the other limit, if its carbon can also become graphite with no barrier, which may be too easy, the precursor alone first goes on depositing at 75 °C in rev-vdW-DF2. Only bare C atoms and chains become graphite, so any other fragments can jam the face, and delay that by over 100 K. Growth counts as self-limited at 200 to 250, 325 to 375 and 425 to 650 °C in rev-vdW-DF2; 575 to 650 °C in optB88-vdW, though it's unlimited at a lower temperature. Only thresholds tell the two apart, so it may still rise in step with the dose. Growth counts as self-limited at 500 to 575 °C in r²SCAN+rVV10, but may not be saturated, since at up to 100 K less the deposit rises steeply with a longer dose. At 300 to 400 and 475 °C in RPBE the cycles don't settle, but swing, and their mean is given. Such swings need the model's uniform layer, and may not be real.", "rev-vdW-DF2": 0.0, "r²SCAN+rVV10": 0.0, "optB88-vdW": 0.0, "RPBE": 0.0}, {"member": "Ir(MeCp)(cod)", "note": "In the model all sites are alike, and each fragment and top has the best place that was found, so on this face every site can act as the step's edge, and the terraces have no paths of their own. As the precursor lands, a ligand already lets go of much of its hold on the metal, so its binding includes that, and its first barriers aren't those of the whole molecule. Whether a search finds such a form is partly chance, and can make similar precursors' binding differ by over 2 eV. The precursor's carbon has no sink in the model's main runs, so any that stays shuts the face, and limits the growth by assumption. A lack of deposition by the precursor alone, or a window's upper end, is therefore no sign that it's stable. In the other limit, if its carbon can also become graphite with no barrier, which may be too easy, the precursor alone first goes on depositing at 375 °C in rev-vdW-DF2. Only bare C atoms and chains become graphite, so any other fragments can jam the face, and delay that by over 100 K. At 400 °C in rev-vdW-DF2; 475 °C in r²SCAN+rVV10; 475 °C in optB88-vdW the cycles don't settle, but swing, and their mean is given. Such swings need the model's uniform layer, and may not be real.", "rev-vdW-DF2": 0.0, "r²SCAN+rVV10": 0.0, "optB88-vdW": 0.0, "RPBE": 75.0}, {"member": "Ir(acac)(CO)2", "note": "With shared crowding, 25 K. The precursor's own deposition leaves 0 K of rev-vdW-DF2's window if its carbon can also become graphite with no barrier. At 375 °C rev-vdW-DF2 favours solid C after Ir(acac)(CO)2, by 1.12 eV an atom. The model keeps such atoms on top, for another dose to remove, so a real film may be less pure, or that solid. In the model all sites are alike, and each fragment and top has the best place that was found, so on this face every site can act as the step's edge, and the terraces have no paths of their own. As the precursor lands, a ligand already lets go of much of its hold on the metal, so its binding includes that, and its first barriers aren't those of the whole molecule. Whether a search finds such a form is partly chance, and can make similar precursors' binding differ by over 2 eV. The precursor's carbon has no sink in the model's main runs, so any that stays shuts the face, and limits the growth by assumption. A lack of deposition by the precursor alone, or a window's upper end, is therefore no sign that it's stable. In the other limit, if its carbon can also become graphite with no barrier, which may be too easy, the precursor alone first goes on depositing at 200 °C in rev-vdW-DF2. Only bare C atoms and chains become graphite, so any other fragments can jam the face, and delay that by over 100 K.", "rev-vdW-DF2": 100.0, "r²SCAN+rVV10": 75.0, "optB88-vdW": 0.0, "RPBE": 0.0}, {"member": "Ir(acac)3", "note": "With shared crowding, 125 K. The precursor's own deposition leaves 0 K of rev-vdW-DF2's window if its carbon can also become graphite with no barrier. At 375 °C rev-vdW-DF2 favours solid C after Ir(acac)3, by 0.63 eV an atom. The model keeps such atoms on top, for another dose to remove, so a real film may be less pure, or that solid. In the model all sites are alike, and each fragment and top has the best place that was found, so on this face every site can act as the step's edge, and the terraces have no paths of their own. The precursor's carbon has no sink in the model's main runs, so any that stays shuts the face, and limits the growth by assumption. A lack of deposition by the precursor alone, or a window's upper end, is therefore no sign that it's stable. In the other limit, if its carbon can also become graphite with no barrier, which may be too easy, the precursor alone first goes on depositing at 250 °C in rev-vdW-DF2. Only bare C atoms and chains become graphite, so any other fragments can jam the face, and delay that by over 100 K.", "rev-vdW-DF2": 100.0, "r²SCAN+rVV10": 75.0, "optB88-vdW": 100.0, "RPBE": 0.0}, {"member": "Ir(cod)Cp", "note": "With shared crowding, 25 K. In the model all sites are alike, and each fragment and top has the best place that was found, so on this face every site can act as the step's edge, and the terraces have no paths of their own. As the precursor lands, a ligand already lets go of much of its hold on the metal, so its binding includes that, and its first barriers aren't those of the whole molecule. Whether a search finds such a form is partly chance, and can make similar precursors' binding differ by over 2 eV. The precursor's carbon has no sink in the model's main runs, so any that stays shuts the face, and limits the growth by assumption. A lack of deposition by the precursor alone, or a window's upper end, is therefore no sign that it's stable. In the other limit, if its carbon can also become graphite with no barrier, which may be too easy, the precursor alone first goes on depositing at 400 °C in rev-vdW-DF2. Only bare C atoms and chains become graphite, so any other fragments can jam the face, and delay that by over 100 K. At 375 to 400 °C in rev-vdW-DF2; 475 °C in r²SCAN+rVV10; 400 and 450 °C in optB88-vdW; 300 °C in RPBE the cycles don't settle, but swing, and their mean is given. Such swings need the model's uniform layer, and may not be real.", "rev-vdW-DF2": 0.0, "r²SCAN+rVV10": 0.0, "optB88-vdW": 0.0, "RPBE": 75.0}, {"member": "Ir(hfac)(CO)2", "note": "With shared crowding, 25 K. At 400 °C rev-vdW-DF2 favours solid C after Ir(hfac)(CO)2, by 0.21 eV an atom. The model keeps such atoms on top, for another dose to remove, so a real film may be less pure, or that solid. In the model all sites are alike, and each fragment and top has the best place that was found, so on this face every site can act as the step's edge, and the terraces have no paths of their own. As the precursor lands, a ligand already lets go of much of its hold on the metal, so its binding includes that, and its first barriers aren't those of the whole molecule. Whether a search finds such a form is partly chance, and can make similar precursors' binding differ by over 2 eV. The precursor's carbon has no sink in the model's main runs, so any that stays shuts the face, and limits the growth by assumption. A lack of deposition by the precursor alone, or a window's upper end, is therefore no sign that it's stable. In the other limit, if its carbon can also become graphite with no barrier, which may be too easy, the precursor alone still stops up to 650 °C in rev-vdW-DF2. Other residues, or fragments that don't reach bare C, can still shut the face, so that is no sign of stability either. At 325 °C in rev-vdW-DF2; 325 °C in RPBE the cycles don't settle, but swing, and their mean is given. Such swings need the model's uniform layer, and may not be real.", "rev-vdW-DF2": 50.0, "r²SCAN+rVV10": 25.0, "optB88-vdW": 50.0, "RPBE": 50.0}, {"member": "IrCp(CO)2", "note": "In the model all sites are alike, and each fragment and top has the best place that was found, so on this face every site can act as the step's edge, and the terraces have no paths of their own. As the precursor lands, a ligand already lets go of much of its hold on the metal, so its binding includes that, and its first barriers aren't those of the whole molecule. Whether a search finds such a form is partly chance, and can make similar precursors' binding differ by over 2 eV. The precursor's carbon has no sink in the model's main runs, so any that stays shuts the face, and limits the growth by assumption. A lack of deposition by the precursor alone, or a window's upper end, is therefore no sign that it's stable. In the other limit, if its carbon can also become graphite with no barrier, which may be too easy, the precursor alone first goes on depositing at 425 °C in rev-vdW-DF2. Only bare C atoms and chains become graphite, so any other fragments can jam the face, and delay that by over 100 K. Growth counts as self-limited at 600 to 650 °C in rev-vdW-DF2; 650 °C in r²SCAN+rVV10; 600 to 650 °C in optB88-vdW, but may not be saturated, since at up to 100 K less the deposit rises steeply with a longer dose. At 375 to 425 °C in rev-vdW-DF2; 375 to 400 °C in optB88-vdW the cycles don't settle, but swing, and their mean is given. Such swings need the model's uniform layer, and may not be real.", "rev-vdW-DF2": 0.0, "r²SCAN+rVV10": 0.0, "optB88-vdW": 0.0, "RPBE": 0.0}, {"member": "IrF6", "note": "With shared crowding, 100 K. In the model all sites are alike, and each fragment and top has the best place that was found, so on this face every site can act as the step's edge, and the terraces have no paths of their own. IrF4 leaves as fast as its vapour pressure in the model allows at 50 to 75 °C in r²SCAN+rVV10; 50 °C in optB88-vdW. That rate is an upper bound, and the pressure can be several powers of ten off, so any etching, onset or end of growth there is unsure. ", "rev-vdW-DF2": 50.0, "r²SCAN+rVV10": 75.0, "optB88-vdW": 50.0, "RPBE": 0.0}], "agreement": {"margin": 25.0, "all methods but RPBE": {"on_each_member's_sign": {"agree": 3, "disagree": 0, "too_close_to_tell": 12}, "on_each_pair's_order": {"agree": 32, "disagree": 2, "too_close_to_tell": 71}}, "all methods": {"on_each_member's_sign": {"agree": 1, "disagree": 0, "too_close_to_tell": 14}, "on_each_pair's_order": {"agree": 9, "disagree": 13, "too_close_to_tell": 83}}, "r²SCAN+rVV10 against rev-vdW-DF2": {"on_each_member's_sign": {"agree": 4, "disagree": 0, "too_close_to_tell": 11}, "on_each_pair's_order": {"agree": 43, "disagree": 0, "too_close_to_tell": 62}, "mean_difference": -5.0, "mean_absolute_difference_as_percent_of_the_mean_size": 31.2, "mean_absolute_difference_in_changes_between_members_as_percent_of_their_mean_size": 33.7}, "optB88-vdW against rev-vdW-DF2": {"on_each_member's_sign": {"agree": 4, "disagree": 0, "too_close_to_tell": 11}, "on_each_pair's_order": {"agree": 44, "disagree": 2, "too_close_to_tell": 59}, "mean_difference": -6.67, "mean_absolute_difference_as_percent_of_the_mean_size": 25.0, "mean_absolute_difference_in_changes_between_members_as_percent_of_their_mean_size": 32.6}, "RPBE against rev-vdW-DF2": {"on_each_member's_sign": {"agree": 2, "disagree": 0, "too_close_to_tell": 13}, "on_each_pair's_order": {"agree": 17, "disagree": 11, "too_close_to_tell": 77}, "mean_difference": -3.33, "mean_absolute_difference_as_percent_of_the_mean_size": 112.5, "mean_absolute_difference_in_changes_between_members_as_percent_of_their_mean_size": 129.1}}}]}